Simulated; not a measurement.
{"series": "Thermal ALD on Ru(0001) with H2O", "what_changes": "the metal's precursor", "about": "These values are gathered from the members' own records, and the series may have further members that aren't given here. A pair of members is compared in the methods that have both. The methods disagree on it if two put it in opposite orders, each by more than any stated margin, and it's otherwise too close to tell if one is within that margin. Signs are counted likewise. A percentage is null where the mean size is within the margin. Agreement between methods doesn't show that they're right.", "quantities": [{"quantity": "the lowest temperature at which the film grows, limited or not, in K", "methods_and_checks": ["Our own mean-field simulations of thermal ALD on one face of the film, every 25 °C from 50 to 650 °C, with rate constants from plane-wave DFT: rev-vdW-DF2's structures and vibrations, and each functional's single points. The model has only the film's own surface and buries free carbon only where a quantity says so, so it can miss the decomposition that ends a real window. It assumes that by-products never return, so that an uphill cycle can run, that a dose of Si or B limits itself, and that just one layer of a compound film can react in a cycle, and mixes freely. It also assumes that H and a co-reactant's own species don't crowd the precursor's, though in DFT's layers they do. Many windows rest on that, so a note gives rev-vdW-DF2's value with shared crowding where it differs. Each cycle has its own list of steps, whose choice can change a carbon-bearing precursor's growth hundreds of times, and decide whether there is any. A full layer can jam, since a step's products need their whole size in it, which can give a false lack of growth. Growth can be very sensitive to those sizes: making one residue 7% smaller cut one cycle's a hundredfold, and giving fragments that differ only in H their own sizes, in place of one, moved some onsets by over 200 K, in several functionals alike. Growth counts as the film's where it's near its composition, the precursor doesn't go on depositing with its residues, and no one foreign solid stays favoured, with over one atom a nm² of its foreign elements on the face, through all the doses (in unlimited growth, the precursor's) of the last cycle, or of most of the last ones where they swing. One usually is after some dose, so a real film may be impure. Growth doesn't count as self-limited where a longer dose of the precursor, or of a co-reactant with Al or Zn, was found to raise the deposit steeply, to several layers. All four functionals put every checked deposition from a halide, a carbonyl or RuO4 too far uphill, by about half of its enthalpy's mean size, so a lack of growth, or etching, may be false even where they agree. This model missed our pass mark against published processes (70% of each outcome right, and temperatures within 50 K, better than guessing their median and 75% in order). So did an earlier version, whose cases guided its changes. It ran at its own doses, on flat faces, and is fitted to no case, but wasn't built blind to any. Growth counted, self-limited or not, at any temperature that the paper tried, unless one foreign solid stayed favoured. The figures are rev-vdW-DF2's. Its new cases are too few for a pass. Of 6 processes that grew the metal, it grew it in 3, but all of those are just old cases with one more dose. In 6 that grew an oxide or a nitride, it grew no metal, but nothing else either. For 7 precursors, its temperatures of decomposition were a mean 219 K from the published ones (42% of the absolute temperature; +162 K with its sign), or 120 K (23%; +40 K) if their carbon can become graphite, against 85 K for guessing their median. Many of the published ones are only upper bounds, and one is disputed. On the old cases, which are no test of the changes, it grew the metal in 19 of the 24 that did (RPBE in 4, and rev-vdW-DF2 in 2 if every adsorbate crowds every other), and wrongly in 3 of the 11 that didn't. It was off by 78 K (16%; +58 K) in 18 lowest reported temperatures of growth, against 47 K for guessing, and by 267 K (50%; +255 K) in 8 of decomposition, or 126 K (24%; +37 K) with graphite, against 86 K. Temperatures outside 50 to 650 °C count as those ends, and without graphite 9 of the 15 precursors didn't decompose below 650 °C. Most of the processes that grew the metal burn the ligands of Ru, Rh or Ir, and none confirms the model's growth from a chloride, or of a silicide or an aluminide. The model also missed our pass mark on published processes for Co, Cu, Ni, Pt, W and four nitrides, with no silicide or aluminide among them. They were listed beforehand, but the model was then changed after runs on closely related cycles, and a few weren't calculated. In rev-vdW-DF2 it grew the metal in 13 of 15 that did (7 if every adsorbate crowds every other, and 4 in RPBE), though two of those were only a Cu precursor's own decomposition. The count stayed at 13 until more of nitrogen's steps were added, which made it 14, but that came after these results had been seen, so the gain is no test. It grew the metal in just 2 of 12 more that had been set aside as poorer tests. It grew a conducting nitride in 2 of 10 that did, and only from 450 °C. Of 28 that gave an oxide, another nitride or nothing, it wrongly grew the conductor in 11 (4 with that crowding), and nothing in 14. With O₂ or O₃ as the only co-reactant, all 12 processes of Co, Cu, Ni and W really gave oxides, but it gave the metal in 7. It was off by a mean 122 K (23% of the absolute temperature; +89 K with its sign) in 11 lowest reported temperatures of growth, most of all on the nitrides, against 79 K for guessing their median. In 11 temperatures of decomposition, many only bounds and none on Cu or Ni, it was off by 264 K (51%; +264 K), or 135 K (26%; +84 K) with graphite, against 66 K. Those figures count as 650 °C the 2 that didn't grow below that, and the 7 that didn't decompose (1 with graphite)."], "members": [{"member": "Ru(C2H5)Cp(CO)2", "note": "With shared crowding, none. The cycles already deposit from 598 K in rev-vdW-DF2 (solid C), 598 K in r²SCAN+rVV10 (solid C), 598 K in optB88-vdW (solid C) and 598 K in RPBE (solid C), and only the favouring of that solid keeps this from counting. How much of it would form wasn't calculated. At 375 °C rev-vdW-DF2 favours solid C after Ru(C2H5)Cp(CO)2, by 0.85 eV an atom; and RuO2 after H2O, by 0.20 eV an atom. The model keeps such atoms on top, for another dose to remove, so a real film may be less pure, or that solid. The precursor's carbon has no sink in the model's main runs, so any that stays shuts the face, and limits the growth by assumption. A lack of deposition by the precursor alone, or a window's upper end, is therefore no sign that it's stable. In the other limit, if its carbon can also become graphite with no barrier, which may be too easy, the precursor alone first goes on depositing at 375 °C in rev-vdW-DF2.", "r²SCAN+rVV10": 648.0}, {"member": "Ru(C6H6)(chd)", "note": "None up to 923 K in RPBE. Perhaps lower in r²SCAN+rVV10. With shared crowding, none. How much of it would form wasn't calculated. At 350 °C rev-vdW-DF2 favours solid C after Ru(C6H6)(chd), by 0.57 eV an atom; and RuO2 after H2O, by 0.18 eV an atom. The model keeps such atoms on top, for another dose to remove, so a real film may be less pure, or that solid. The precursor's carbon has no sink in the model's main runs, so any that stays shuts the face, and limits the growth by assumption. A lack of deposition by the precursor alone, or a window's upper end, is therefore no sign that it's stable. In the other limit, if its carbon can also become graphite with no barrier, which may be too easy, the precursor alone first goes on depositing at 50 °C in rev-vdW-DF2. Growth counts as self-limited at 275 to 650 °C in rev-vdW-DF2; 300 to 650 °C in r²SCAN+rVV10; 275 to 650 °C in optB88-vdW, though it's unlimited at a lower temperature. Only thresholds tell the two apart, so it may still rise in step with the dose. ", "rev-vdW-DF2": 573.0, "optB88-vdW": 598.0}, {"member": "Ru(C6H6)(tmm)", "note": "None up to 923 K in RPBE. With shared crowding, none. The cycles already deposit from 523 K in rev-vdW-DF2 (solid C), 548 K in r²SCAN+rVV10 (solid C) and 548 K in optB88-vdW (solid C), and only the favouring of that solid keeps this from counting. How much of it would form wasn't calculated. At 350 °C rev-vdW-DF2 favours solid C after Ru(C6H6)(tmm), by 0.70 eV an atom; and RuO2 after H2O, by 0.19 eV an atom. The model keeps such atoms on top, for another dose to remove, so a real film may be less pure, or that solid. The precursor's carbon has no sink in the model's main runs, so any that stays shuts the face, and limits the growth by assumption. A lack of deposition by the precursor alone, or a window's upper end, is therefore no sign that it's stable. In the other limit, if its carbon can also become graphite with no barrier, which may be too easy, the precursor alone first goes on depositing at 275 °C in rev-vdW-DF2.", "rev-vdW-DF2": 573.0, "r²SCAN+rVV10": 598.0, "optB88-vdW": 573.0}, {"member": "Ru(CH2CHCH2)2(cod)", "note": "None up to 923 K in RPBE. With shared crowding, none. The cycles already deposit from 598 K in optB88-vdW (solid RuO2), and only the favouring of that solid keeps this from counting. How much of it would form wasn't calculated. At 375 °C rev-vdW-DF2 favours solid C after Ru(CH2CHCH2)2(cod), by 0.53 eV an atom; and RuO2 after H2O, by 0.20 eV an atom. The model keeps such atoms on top, for another dose to remove, so a real film may be less pure, or that solid. The precursor's carbon has no sink in the model's main runs, so any that stays shuts the face, and limits the growth by assumption. A lack of deposition by the precursor alone, or a window's upper end, is therefore no sign that it's stable. In the other limit, if its carbon can also become graphite with no barrier, which may be too easy, the precursor alone first goes on depositing at 350 °C in rev-vdW-DF2.", "rev-vdW-DF2": 598.0, "r²SCAN+rVV10": 648.0, "optB88-vdW": 673.0}, {"member": "Ru(CH2CHCHCH2)(CO)3", "note": "With shared crowding, none. The cycles already deposit from 548 K in rev-vdW-DF2 (solid C), 573 K in r²SCAN+rVV10 (solid C), 548 K in optB88-vdW (solid C) and 598 K in RPBE (solid C), and only the favouring of that solid keeps this from counting. How much of it would form wasn't calculated. At 350 °C rev-vdW-DF2 favours solid C after Ru(CH2CHCHCH2)(CO)3, by 0.97 eV an atom; and RuO2 after H2O, by 0.19 eV an atom. The model keeps such atoms on top, for another dose to remove, so a real film may be less pure, or that solid. As the precursor lands, a ligand already lets go of much of its hold on the metal, so its binding includes that, and its first barriers aren't those of the whole molecule. Whether a search finds such a form is partly chance, and can make similar precursors' binding differ by over 2 eV. The precursor's carbon has no sink in the model's main runs, so any that stays shuts the face, and limits the growth by assumption. A lack of deposition by the precursor alone, or a window's upper end, is therefore no sign that it's stable. In the other limit, if its carbon can also become graphite with no barrier, which may be too easy, the precursor alone first goes on depositing at 250 °C in rev-vdW-DF2. At 250 °C in rev-vdW-DF2 the cycles don't settle, but swing, and their mean is given. Such swings need the model's uniform layer, and may not be real.", "rev-vdW-DF2": 573.0, "optB88-vdW": 598.0, "RPBE": 748.0}, {"member": "Ru(CH2CHCHCH2)(PhEt)", "note": "With shared crowding, none. The cycles already deposit from 548 K in rev-vdW-DF2 (solid C), 598 K in r²SCAN+rVV10 (solid C), 548 K in optB88-vdW (solid C) and 598 K in RPBE (solid C), and only the favouring of that solid keeps this from counting. How much of it would form wasn't calculated. At 350 °C rev-vdW-DF2 favours solid C after Ru(CH2CHCHCH2)(PhEt), by 0.79 eV an atom; and RuO2 after H2O, by 0.19 eV an atom. The model keeps such atoms on top, for another dose to remove, so a real film may be less pure, or that solid. As the precursor lands, a ligand already lets go of much of its hold on the metal, so its binding includes that, and its first barriers aren't those of the whole molecule. Whether a search finds such a form is partly chance, and can make similar precursors' binding differ by over 2 eV. The precursor's carbon has no sink in the model's main runs, so any that stays shuts the face, and limits the growth by assumption. A lack of deposition by the precursor alone, or a window's upper end, is therefore no sign that it's stable. In the other limit, if its carbon can also become graphite with no barrier, which may be too easy, the precursor alone first goes on depositing at 200 °C in rev-vdW-DF2. At 300 °C in rev-vdW-DF2; 325 °C in r²SCAN+rVV10 the cycles don't settle, but swing, and their mean is given. Such swings need the model's uniform layer, and may not be real.", "rev-vdW-DF2": 573.0, "r²SCAN+rVV10": 648.0}, {"member": "Ru(CH3)Cp(CO)2", "note": "With shared crowding, none. How much of it would form wasn't calculated. At 375 °C rev-vdW-DF2 favours solid C after Ru(CH3)Cp(CO)2, by 0.93 eV an atom; and RuO2 after H2O, by 0.20 eV an atom. The model keeps such atoms on top, for another dose to remove, so a real film may be less pure, or that solid. The precursor's carbon has no sink in the model's main runs, so any that stays shuts the face, and limits the growth by assumption. A lack of deposition by the precursor alone, or a window's upper end, is therefore no sign that it's stable. In the other limit, if its carbon can also become graphite with no barrier, which may be too easy, the precursor alone first goes on depositing at 400 °C in rev-vdW-DF2.", "r²SCAN+rVV10": 648.0, "optB88-vdW": 648.0, "RPBE": 648.0}, {"member": "Ru(CO)5", "note": "Perhaps lower in optB88-vdW and RPBE. The precursor's carbon has no sink in the model's main runs, so any that stays shuts the face, and limits the growth by assumption. A lack of deposition by the precursor alone, or a window's upper end, is therefore no sign that it's stable. In the other limit, if its carbon can also become graphite with no barrier, which may be too easy, the precursor alone first goes on depositing at 75 °C in rev-vdW-DF2.", "rev-vdW-DF2": 348.0}, {"member": "Ru(EtCp)(dmpd)", "note": "None up to 923 K in RPBE. With shared crowding, none. The cycles already deposit from 573 K in rev-vdW-DF2 (solid C), 598 K in r²SCAN+rVV10 (solid C) and 573 K in optB88-vdW (solid C), and only the favouring of that solid keeps this from counting. How much of it would form wasn't calculated. At 375 °C rev-vdW-DF2 favours solid C after Ru(EtCp)(dmpd), by 0.74 eV an atom; and RuO2 after H2O, by 0.20 eV an atom. The model keeps such atoms on top, for another dose to remove, so a real film may be less pure, or that solid. The precursor's carbon has no sink in the model's main runs, so any that stays shuts the face, and limits the growth by assumption. A lack of deposition by the precursor alone, or a window's upper end, is therefore no sign that it's stable. In the other limit, if its carbon can also become graphite with no barrier, which may be too easy, the precursor alone first goes on depositing at 250 °C in rev-vdW-DF2. At 300 to 325 °C in rev-vdW-DF2; 300 to 350 °C in r²SCAN+rVV10; 300 °C in optB88-vdW the cycles don't settle, but swing, and their mean is given. Such swings need the model's uniform layer, and may not be real.", "optB88-vdW": 598.0}, {"member": "Ru(EtCp)2", "note": "None up to 923 K in RPBE. With shared crowding, none. The cycles already deposit from 573 K in rev-vdW-DF2 (solid C), 598 K in r²SCAN+rVV10 (solid C) and 548 K in optB88-vdW (solid C), and only the favouring of that solid keeps this from counting. How much of it would form wasn't calculated. At 375 °C rev-vdW-DF2 favours solid C after Ru(EtCp)2, by 0.64 eV an atom; and RuO2 after H2O, by 0.20 eV an atom. The model keeps such atoms on top, for another dose to remove, so a real film may be less pure, or that solid. The precursor's carbon has no sink in the model's main runs, so any that stays shuts the face, and limits the growth by assumption. A lack of deposition by the precursor alone, or a window's upper end, is therefore no sign that it's stable. In the other limit, if its carbon can also become graphite with no barrier, which may be too easy, the precursor alone first goes on depositing at 250 °C in rev-vdW-DF2. At 300 °C in r²SCAN+rVV10 the cycles don't settle, but swing, and their mean is given. Such swings need the model's uniform layer, and may not be real.", "rev-vdW-DF2": 598.0, "optB88-vdW": 598.0}, {"member": "Ru(Me-amd)2(CO)2", "note": "None up to 923 K in RPBE. With shared crowding, none. The cycles already deposit from 498 K in rev-vdW-DF2 (solid C), 523 K in r²SCAN+rVV10 (solid C) and 473 K in optB88-vdW (solid C), and only the favouring of that solid keeps this from counting. How much of it would form wasn't calculated. At 350 °C rev-vdW-DF2 favours solid C after Ru(Me-amd)2(CO)2, by 0.99 eV an atom; and RuO2 after H2O, by 0.19 eV an atom. The model keeps such atoms on top, for another dose to remove, so a real film may be less pure, or that solid. As the precursor lands, a ligand already lets go of much of its hold on the metal, so its binding includes that, and its first barriers aren't those of the whole molecule. Whether a search finds such a form is partly chance, and can make similar precursors' binding differ by over 2 eV. The precursor's carbon has no sink in the model's main runs, so any that stays shuts the face, and limits the growth by assumption. A lack of deposition by the precursor alone, or a window's upper end, is therefore no sign that it's stable. In the other limit, if its carbon can also become graphite with no barrier, which may be too easy, the precursor alone first goes on depositing at 175 °C in rev-vdW-DF2.", "rev-vdW-DF2": 548.0, "r²SCAN+rVV10": 573.0, "optB88-vdW": 573.0}, {"member": "Ru(MeCp)2", "note": "None up to 923 K in RPBE. With shared crowding, none. The cycles already deposit from 573 K in optB88-vdW (solid C), and only the favouring of that solid keeps this from counting. How much of it would form wasn't calculated. At 375 °C rev-vdW-DF2 favours solid C after Ru(MeCp)2, by 0.68 eV an atom; and RuO2 after H2O, by 0.19 eV an atom. The model keeps such atoms on top, for another dose to remove, so a real film may be less pure, or that solid. The precursor's carbon has no sink in the model's main runs, so any that stays shuts the face, and limits the growth by assumption. A lack of deposition by the precursor alone, or a window's upper end, is therefore no sign that it's stable. In the other limit, if its carbon can also become graphite with no barrier, which may be too easy, the precursor alone first goes on depositing at 375 °C in rev-vdW-DF2.", "rev-vdW-DF2": 598.0}, {"member": "Ru(PF3)5", "note": "None up to 923 K in rev-vdW-DF2, r²SCAN+rVV10, optB88-vdW and RPBE."}, {"member": "Ru(PhEt)(chd)", "note": "None up to 923 K in RPBE. With shared crowding, none. The cycles already deposit from 598 K in r²SCAN+rVV10 (solid C) and 548 K in optB88-vdW (solid C), and only the favouring of that solid keeps this from counting. How much of it would form wasn't calculated. At 375 °C rev-vdW-DF2 favours solid C after Ru(PhEt)(chd), by 0.71 eV an atom; and RuO2 after H2O, by 0.20 eV an atom. The model keeps such atoms on top, for another dose to remove, so a real film may be less pure, or that solid. The precursor's carbon has no sink in the model's main runs, so any that stays shuts the face, and limits the growth by assumption. A lack of deposition by the precursor alone, or a window's upper end, is therefore no sign that it's stable. In the other limit, if its carbon can also become graphite with no barrier, which may be too easy, the precursor alone first goes on depositing at 225 °C in rev-vdW-DF2. At 300 °C in rev-vdW-DF2; 325 to 350 °C in r²SCAN+rVV10; 275 °C in optB88-vdW the cycles don't settle, but swing, and their mean is given. Such swings need the model's uniform layer, and may not be real.", "rev-vdW-DF2": 598.0, "r²SCAN+rVV10": 648.0, "optB88-vdW": 598.0}, {"member": "Ru(acac)2(CO)2", "note": "None up to 923 K in RPBE. With shared crowding, none. The cycles already deposit from 498 K in rev-vdW-DF2 (solid C), 523 K in r²SCAN+rVV10 (solid C) and 498 K in optB88-vdW (solid C), and only the favouring of that solid keeps this from counting. How much of it would form wasn't calculated. At 350 °C rev-vdW-DF2 favours solid C after Ru(acac)2(CO)2, by 0.90 eV an atom; and RuO2 after H2O, by 0.19 eV an atom. The model keeps such atoms on top, for another dose to remove, so a real film may be less pure, or that solid. The precursor's carbon has no sink in the model's main runs, so any that stays shuts the face, and limits the growth by assumption. A lack of deposition by the precursor alone, or a window's upper end, is therefore no sign that it's stable. In the other limit, if its carbon can also become graphite with no barrier, which may be too easy, the precursor alone first goes on depositing at 175 °C in rev-vdW-DF2.", "rev-vdW-DF2": 548.0, "r²SCAN+rVV10": 573.0, "optB88-vdW": 573.0}, {"member": "Ru(acac)3", "note": "None up to 923 K in RPBE. With shared crowding, none. The cycles already deposit from 498 K in rev-vdW-DF2 (solid C), 523 K in r²SCAN+rVV10 (solid C) and 498 K in optB88-vdW (solid C), and only the favouring of that solid keeps this from counting. How much of it would form wasn't calculated. At 350 °C rev-vdW-DF2 favours solid C after Ru(acac)3, by 0.81 eV an atom; and RuO2 after H2O, by 0.19 eV an atom. The model keeps such atoms on top, for another dose to remove, so a real film may be less pure, or that solid. The precursor's carbon has no sink in the model's main runs, so any that stays shuts the face, and limits the growth by assumption. A lack of deposition by the precursor alone, or a window's upper end, is therefore no sign that it's stable. In the other limit, if its carbon can also become graphite with no barrier, which may be too easy, the precursor alone first goes on depositing at 175 °C in rev-vdW-DF2.", "rev-vdW-DF2": 548.0, "r²SCAN+rVV10": 573.0, "optB88-vdW": 573.0}, {"member": "Ru(chd)(CO)3", "note": "None up to 923 K in rev-vdW-DF2. How much of it would form wasn't calculated. The precursor's carbon has no sink in the model's main runs, so any that stays shuts the face, and limits the growth by assumption. A lack of deposition by the precursor alone, or a window's upper end, is therefore no sign that it's stable.", "optB88-vdW": 348.0}, {"member": "Ru(cod)(CO)3", "note": "With shared crowding, none. How much of it would form wasn't calculated. At 375 °C rev-vdW-DF2 favours solid C after Ru(cod)(CO)3, by 0.88 eV an atom; and RuO2 after H2O, by 0.20 eV an atom. The model keeps such atoms on top, for another dose to remove, so a real film may be less pure, or that solid. The precursor's carbon has no sink in the model's main runs, so any that stays shuts the face, and limits the growth by assumption. A lack of deposition by the precursor alone, or a window's upper end, is therefore no sign that it's stable. In the other limit, if its carbon can also become graphite with no barrier, which may be too easy, the precursor alone first goes on depositing at 325 °C in rev-vdW-DF2. At 350 °C in RPBE, where no growth is given, Ru starts to deposit within 200 more cycles, though perhaps not as the pure film. A functional was run so long at one temperature at most, so growth may start late at others too. At 300 °C in rev-vdW-DF2; 325 °C in r²SCAN+rVV10; 325 to 375 °C in optB88-vdW; 450 °C in RPBE the cycles don't settle, but swing, and their mean is given. Such swings need the model's uniform layer, and may not be real.", "rev-vdW-DF2": 598.0, "optB88-vdW": 648.0, "RPBE": 723.0}, {"member": "Ru(cymene)(chd)", "note": "None up to 923 K in RPBE. With shared crowding, none. The cycles already deposit from 548 K in rev-vdW-DF2 (solid C), 598 K in r²SCAN+rVV10 (solid C) and 573 K in optB88-vdW (solid C), and only the favouring of that solid keeps this from counting. How much of it would form wasn't calculated. At 375 °C rev-vdW-DF2 favours solid C after Ru(cymene)(chd), by 0.66 eV an atom; and RuO2 after H2O, by 0.20 eV an atom. The model keeps such atoms on top, for another dose to remove, so a real film may be less pure, or that solid. The precursor's carbon has no sink in the model's main runs, so any that stays shuts the face, and limits the growth by assumption. A lack of deposition by the precursor alone, or a window's upper end, is therefore no sign that it's stable. In the other limit, if its carbon can also become graphite with no barrier, which may be too easy, the precursor alone first goes on depositing at 250 °C in rev-vdW-DF2.", "rev-vdW-DF2": 598.0}, {"member": "Ru(cymene)(tmm)", "note": "None up to 923 K in RPBE. With shared crowding, none. The cycles already deposit from 548 K in rev-vdW-DF2 (solid C), 573 K in r²SCAN+rVV10 (solid C) and 548 K in optB88-vdW (solid C), and only the favouring of that solid keeps this from counting. How much of it would form wasn't calculated. At 350 °C rev-vdW-DF2 favours solid C after Ru(cymene)(tmm), by 0.77 eV an atom; and RuO2 after H2O, by 0.19 eV an atom. The model keeps such atoms on top, for another dose to remove, so a real film may be less pure, or that solid. The precursor's carbon has no sink in the model's main runs, so any that stays shuts the face, and limits the growth by assumption. A lack of deposition by the precursor alone, or a window's upper end, is therefore no sign that it's stable. In the other limit, if its carbon can also become graphite with no barrier, which may be too easy, the precursor alone first goes on depositing at 250 °C in rev-vdW-DF2.", "rev-vdW-DF2": 573.0, "optB88-vdW": 573.0}, {"member": "Ru(dmbd)(CO)3", "note": "With shared crowding, none. The cycles already deposit from 523 K in rev-vdW-DF2 (solid C), 548 K in r²SCAN+rVV10 (solid C), 523 K in optB88-vdW (solid C) and 598 K in RPBE (solid C), and only the favouring of that solid keeps this from counting. How much of it would form wasn't calculated. At 350 °C rev-vdW-DF2 favours solid C after Ru(dmbd)(CO)3, by 0.98 eV an atom; and RuO2 after H2O, by 0.19 eV an atom. The model keeps such atoms on top, for another dose to remove, so a real film may be less pure, or that solid. The precursor's carbon has no sink in the model's main runs, so any that stays shuts the face, and limits the growth by assumption. A lack of deposition by the precursor alone, or a window's upper end, is therefore no sign that it's stable. In the other limit, if its carbon can also become graphite with no barrier, which may be too easy, the precursor alone first goes on depositing at 275 °C in rev-vdW-DF2.", "rev-vdW-DF2": 573.0, "r²SCAN+rVV10": 598.0, "optB88-vdW": 573.0, "RPBE": 648.0}, {"member": "Ru(dmpd)2", "note": "None up to 923 K in RPBE. With shared crowding, none. The cycles already deposit from 523 K in rev-vdW-DF2 (solid C), 548 K in r²SCAN+rVV10 (solid C) and 523 K in optB88-vdW (solid C), and only the favouring of that solid keeps this from counting. How much of it would form wasn't calculated. At 350 °C rev-vdW-DF2 favours solid C after Ru(dmpd)2, by 1.02 eV an atom; and RuO2 after H2O, by 0.19 eV an atom. The model keeps such atoms on top, for another dose to remove, so a real film may be less pure, or that solid. The precursor's carbon has no sink in the model's main runs, so any that stays shuts the face, and limits the growth by assumption. A lack of deposition by the precursor alone, or a window's upper end, is therefore no sign that it's stable. In the other limit, if its carbon can also become graphite with no barrier, which may be too easy, the precursor alone first goes on depositing at 200 °C in rev-vdW-DF2.", "rev-vdW-DF2": 573.0, "r²SCAN+rVV10": 598.0, "optB88-vdW": 573.0}, {"member": "Ru(hfac)2(CO)2", "note": "None up to 923 K in RPBE. With shared crowding, none. The cycles already deposit from 498 K in rev-vdW-DF2 (solid C), 523 K in r²SCAN+rVV10 (solid C) and 498 K in optB88-vdW (solid C), and only the favouring of that solid keeps this from counting. How much of it would form wasn't calculated. At 350 °C rev-vdW-DF2 favours solid C after Ru(hfac)2(CO)2, by 0.33 eV an atom; and RuO2 after H2O, by 0.19 eV an atom. The model keeps such atoms on top, for another dose to remove, so a real film may be less pure, or that solid. The precursor's carbon has no sink in the model's main runs, so any that stays shuts the face, and limits the growth by assumption. A lack of deposition by the precursor alone, or a window's upper end, is therefore no sign that it's stable. In the other limit, if its carbon can also become graphite with no barrier, which may be too easy, the precursor alone still stops up to 650 °C in rev-vdW-DF2. Other residues, or fragments that don't reach bare C, can still shut the face, so that is no sign of stability either.", "rev-vdW-DF2": 548.0, "r²SCAN+rVV10": 573.0, "optB88-vdW": 548.0}, {"member": "Ru(tmm)(CO)3", "note": "With shared crowding, none. The cycles already deposit from 523 K in rev-vdW-DF2 (solid C), 548 K in r²SCAN+rVV10 (solid C), 498 K in optB88-vdW (solid C) and 573 K in RPBE (solid C), and only the favouring of that solid keeps this from counting. How much of it would form wasn't calculated. At 350 °C rev-vdW-DF2 favours solid C after Ru(tmm)(CO)3, by 1.08 eV an atom; and RuO2 after H2O, by 0.19 eV an atom. The model keeps such atoms on top, for another dose to remove, so a real film may be less pure, or that solid. The precursor's carbon has no sink in the model's main runs, so any that stays shuts the face, and limits the growth by assumption. A lack of deposition by the precursor alone, or a window's upper end, is therefore no sign that it's stable. In the other limit, if its carbon can also become graphite with no barrier, which may be too easy, the precursor alone first goes on depositing at 300 °C in rev-vdW-DF2.", "rev-vdW-DF2": 573.0, "r²SCAN+rVV10": 598.0, "optB88-vdW": 573.0, "RPBE": 648.0}, {"member": "Ru3(CO)12", "note": "Perhaps lower in RPBE. The precursor's carbon has no sink in the model's main runs, so any that stays shuts the face, and limits the growth by assumption. A lack of deposition by the precursor alone, or a window's upper end, is therefore no sign that it's stable.", "rev-vdW-DF2": 348.0, "r²SCAN+rVV10": 398.0, "optB88-vdW": 348.0}, {"member": "RuCl4", "note": "None up to 923 K in rev-vdW-DF2, r²SCAN+rVV10 and optB88-vdW. With shared crowding, 473 K. The cycles already deposit from 798 K in rev-vdW-DF2 (solid RuO2), 923 K in r²SCAN+rVV10 (solid RuO2) and 798 K in optB88-vdW (solid RuO2), and only the favouring of that solid keeps this from counting. How much of it would form wasn't calculated. RuCl3 (which is assumed to be as volatile as RuI3) leaves as fast as its vapour pressure in the model allows at 400 to 600 °C in rev-vdW-DF2; 350 to 600 °C in r²SCAN+rVV10; 425 to 650 °C in optB88-vdW. That rate is an upper bound, and the pressure can be several powers of ten off, so any etching, onset or end of growth there is unsure. Each functional takes free RuCl4 at its own lowest spin, with 0 unpaired electrons in rev-vdW-DF2, but 4 in r²SCAN+rVV10. On the face they all began from rev-vdW-DF2's spin, so one that favours another may bind it too weakly, by up to several tenths of an eV. Whether the film grows up to 400 °C in rev-vdW-DF2 is reversed if a metal atom can join or leave the film with one halogen, as at a kink.", "RPBE": 773.0}, {"member": "RuCp2", "note": "None up to 923 K in RPBE. With shared crowding, none. The cycles already deposit from 598 K in optB88-vdW (solid C), and only the favouring of that solid keeps this from counting. How much of it would form wasn't calculated. At 350 °C, in most or all of the last cycles, rev-vdW-DF2 favours solid C after RuCp2, by 0.84 eV an atom. The model keeps such atoms on top, for another dose to remove, so a real film may be less pure, or that solid. The precursor's carbon has no sink in the model's main runs, so any that stays shuts the face, and limits the growth by assumption. A lack of deposition by the precursor alone, or a window's upper end, is therefore no sign that it's stable. In the other limit, if its carbon can also become graphite with no barrier, which may be too easy, the precursor alone first goes on depositing at 375 °C in rev-vdW-DF2. At 325 °C in rev-vdW-DF2, where no growth is given, Ru starts to deposit within 200 more cycles, though perhaps not as the pure film. A functional was run so long at one temperature at most, so growth may start late at others too. At 350 °C in rev-vdW-DF2; 350 °C in optB88-vdW the cycles don't settle, but swing, and their mean is given. Such swings need the model's uniform layer, and may not be real.", "r²SCAN+rVV10": 648.0}, {"member": "RuF5", "note": "None up to 923 K in rev-vdW-DF2, r²SCAN+rVV10, optB88-vdW and RPBE. RuF4 (which is assumed to be as volatile as RhF4) leaves as fast as its vapour pressure in the model allows at 150 °C in optB88-vdW. That rate is an upper bound, and the pressure can be several powers of ten off, so any etching, onset or end of growth there is unsure."}, {"member": "RuH2(PF3)4", "note": "None up to 923 K in RPBE. Perhaps lower in rev-vdW-DF2 and r²SCAN+rVV10. How much of it would form wasn't calculated. "}, {"member": "RuOF4", "note": "None up to 923 K in rev-vdW-DF2, r²SCAN+rVV10, optB88-vdW and RPBE. That rate is an upper bound, and the pressure can be several powers of ten off, so any etching, onset or end of growth there is unsure. Up to 400 °C the film is etched as RuO4 in only some functionals (325 °C in RPBE), so that may be their error. Up to 400 °C the film is etched as RuOF3 (which is assumed to be as volatile as MoOF3) in only some functionals (350 to 400 °C in RPBE), so that may be their error."}, {"member": "[RuCl2(CO)3]2", "note": "None up to 923 K in r²SCAN+rVV10. The cycles already deposit from 923 K in r²SCAN+rVV10 (solid RuO2) and 873 K in optB88-vdW (solid RuO2), and only the favouring of that solid keeps this from counting. How much of it would form wasn't calculated. At 200 °C rev-vdW-DF2 favours solid RuO2 after [RuCl2(CO)3]2, by 0.03 eV an atom. The model keeps such atoms on top, for another dose to remove, so a real film may be less pure, or that solid. The precursor's carbon has no sink in the model's main runs, so any that stays shuts the face, and limits the growth by assumption. A lack of deposition by the precursor alone, or a window's upper end, is therefore no sign that it's stable. In the other limit, if its carbon can also become graphite with no barrier, which may be too easy, the precursor alone first goes on depositing at 300 °C in rev-vdW-DF2. RuCl3 (which is assumed to be as volatile as RuI3) leaves as fast as its vapour pressure in the model allows at 425 to 475 °C in rev-vdW-DF2; 375 to 550 °C in r²SCAN+rVV10; 425 to 525 °C in optB88-vdW. That rate is an upper bound, and the pressure can be several powers of ten off, so any etching, onset or end of growth there is unsure. At 175 °C in rev-vdW-DF2, where no growth is given, Ru starts to deposit within 200 more cycles, though perhaps not as the pure film. A functional was run so long at one temperature at most, so growth may start late at others too.", "rev-vdW-DF2": 473.0, "optB88-vdW": 898.0, "RPBE": 548.0}]}, {"quantity": "the lowest temperature at which the precursor by itself goes on depositing its metal, or a carbide, nitride, oxide or phosphide of it, in K", "methods_and_checks": ["Our own mean-field simulations of thermal ALD on one face of the film, every 25 °C from 50 to 650 °C, with rate constants from plane-wave DFT: rev-vdW-DF2's structures and vibrations, and each functional's single points. The model has only the film's own surface and buries free carbon only where a quantity says so, so it can miss the decomposition that ends a real window. It assumes that by-products never return, so that an uphill cycle can run, that a dose of Si or B limits itself, and that just one layer of a compound film can react in a cycle, and mixes freely. It also assumes that H and a co-reactant's own species don't crowd the precursor's, though in DFT's layers they do. Many windows rest on that, so a note gives rev-vdW-DF2's value with shared crowding where it differs. Each cycle has its own list of steps, whose choice can change a carbon-bearing precursor's growth hundreds of times, and decide whether there is any. A full layer can jam, since a step's products need their whole size in it, which can give a false lack of growth. Growth can be very sensitive to those sizes: making one residue 7% smaller cut one cycle's a hundredfold, and giving fragments that differ only in H their own sizes, in place of one, moved some onsets by over 200 K, in several functionals alike. Growth counts as the film's where it's near its composition, the precursor doesn't go on depositing with its residues, and no one foreign solid stays favoured, with over one atom a nm² of its foreign elements on the face, through all the doses (in unlimited growth, the precursor's) of the last cycle, or of most of the last ones where they swing. One usually is after some dose, so a real film may be impure. Growth doesn't count as self-limited where a longer dose of the precursor, or of a co-reactant with Al or Zn, was found to raise the deposit steeply, to several layers. All four functionals put every checked deposition from a halide, a carbonyl or RuO4 too far uphill, by about half of its enthalpy's mean size, so a lack of growth, or etching, may be false even where they agree. This model missed our pass mark against published processes (70% of each outcome right, and temperatures within 50 K, better than guessing their median and 75% in order). So did an earlier version, whose cases guided its changes. It ran at its own doses, on flat faces, and is fitted to no case, but wasn't built blind to any. Growth counted, self-limited or not, at any temperature that the paper tried, unless one foreign solid stayed favoured. The figures are rev-vdW-DF2's. Its new cases are too few for a pass. Of 6 processes that grew the metal, it grew it in 3, but all of those are just old cases with one more dose. In 6 that grew an oxide or a nitride, it grew no metal, but nothing else either. For 7 precursors, its temperatures of decomposition were a mean 219 K from the published ones (42% of the absolute temperature; +162 K with its sign), or 120 K (23%; +40 K) if their carbon can become graphite, against 85 K for guessing their median. Many of the published ones are only upper bounds, and one is disputed. On the old cases, which are no test of the changes, it grew the metal in 19 of the 24 that did (RPBE in 4, and rev-vdW-DF2 in 2 if every adsorbate crowds every other), and wrongly in 3 of the 11 that didn't. It was off by 78 K (16%; +58 K) in 18 lowest reported temperatures of growth, against 47 K for guessing, and by 267 K (50%; +255 K) in 8 of decomposition, or 126 K (24%; +37 K) with graphite, against 86 K. Temperatures outside 50 to 650 °C count as those ends, and without graphite 9 of the 15 precursors didn't decompose below 650 °C. Most of the processes that grew the metal burn the ligands of Ru, Rh or Ir, and none confirms the model's growth from a chloride, or of a silicide or an aluminide. The model also missed our pass mark on published processes for Co, Cu, Ni, Pt, W and four nitrides, with no silicide or aluminide among them. They were listed beforehand, but the model was then changed after runs on closely related cycles, and a few weren't calculated. In rev-vdW-DF2 it grew the metal in 13 of 15 that did (7 if every adsorbate crowds every other, and 4 in RPBE), though two of those were only a Cu precursor's own decomposition. The count stayed at 13 until more of nitrogen's steps were added, which made it 14, but that came after these results had been seen, so the gain is no test. It grew the metal in just 2 of 12 more that had been set aside as poorer tests. It grew a conducting nitride in 2 of 10 that did, and only from 450 °C. Of 28 that gave an oxide, another nitride or nothing, it wrongly grew the conductor in 11 (4 with that crowding), and nothing in 14. With O₂ or O₃ as the only co-reactant, all 12 processes of Co, Cu, Ni and W really gave oxides, but it gave the metal in 7. It was off by a mean 122 K (23% of the absolute temperature; +89 K with its sign) in 11 lowest reported temperatures of growth, most of all on the nitrides, against 79 K for guessing their median. In 11 temperatures of decomposition, many only bounds and none on Cu or Ni, it was off by 264 K (51%; +264 K), or 135 K (26%; +84 K) with graphite, against 66 K. Those figures count as 650 °C the 2 that didn't grow below that, and the 7 that didn't decompose (1 with graphite)."], "members": [{"member": "Ru(C2H5)Cp(CO)2", "note": "No temperature can be given in rev-vdW-DF2, r²SCAN+rVV10, optB88-vdW and RPBE. The precursor's carbon has no sink in the model's main runs, so any that stays shuts the face, and limits the growth by assumption. A lack of deposition by the precursor alone, or a window's upper end, is therefore no sign that it's stable. In the other limit, if its carbon can also become graphite with no barrier, which may be too easy, the precursor alone first goes on depositing at 375 °C in rev-vdW-DF2."}, {"member": "Ru(C6H6)(chd)", "note": "No temperature can be given in RPBE. Perhaps lower in rev-vdW-DF2, r²SCAN+rVV10 and optB88-vdW. The precursor's carbon has no sink in the model's main runs, so any that stays shuts the face, and limits the growth by assumption. A lack of deposition by the precursor alone, or a window's upper end, is therefore no sign that it's stable. In the other limit, if its carbon can also become graphite with no barrier, which may be too easy, the precursor alone first goes on depositing at 50 °C in rev-vdW-DF2."}, {"member": "Ru(C6H6)(tmm)", "note": "No temperature can be given in rev-vdW-DF2, r²SCAN+rVV10, optB88-vdW and RPBE. The precursor's carbon has no sink in the model's main runs, so any that stays shuts the face, and limits the growth by assumption. A lack of deposition by the precursor alone, or a window's upper end, is therefore no sign that it's stable. In the other limit, if its carbon can also become graphite with no barrier, which may be too easy, the precursor alone first goes on depositing at 275 °C in rev-vdW-DF2."}, {"member": "Ru(CH2CHCH2)2(cod)", "note": "No temperature can be given in rev-vdW-DF2, r²SCAN+rVV10, optB88-vdW and RPBE. The precursor's carbon has no sink in the model's main runs, so any that stays shuts the face, and limits the growth by assumption. A lack of deposition by the precursor alone, or a window's upper end, is therefore no sign that it's stable. In the other limit, if its carbon can also become graphite with no barrier, which may be too easy, the precursor alone first goes on depositing at 350 °C in rev-vdW-DF2."}, {"member": "Ru(CH2CHCHCH2)(CO)3", "note": "No temperature can be given in r²SCAN+rVV10 and RPBE. With shared crowding, 873 K. As the precursor lands, a ligand already lets go of much of its hold on the metal, so its binding includes that, and its first barriers aren't those of the whole molecule. Whether a search finds such a form is partly chance, and can make similar precursors' binding differ by over 2 eV. The precursor's carbon has no sink in the model's main runs, so any that stays shuts the face, and limits the growth by assumption. A lack of deposition by the precursor alone, or a window's upper end, is therefore no sign that it's stable. In the other limit, if its carbon can also become graphite with no barrier, which may be too easy, the precursor alone first goes on depositing at 250 °C in rev-vdW-DF2.", "rev-vdW-DF2": 898.0, "optB88-vdW": 848.0}, {"member": "Ru(CH2CHCHCH2)(PhEt)", "note": "No temperature can be given in rev-vdW-DF2, r²SCAN+rVV10, optB88-vdW and RPBE. As the precursor lands, a ligand already lets go of much of its hold on the metal, so its binding includes that, and its first barriers aren't those of the whole molecule. Whether a search finds such a form is partly chance, and can make similar precursors' binding differ by over 2 eV. The precursor's carbon has no sink in the model's main runs, so any that stays shuts the face, and limits the growth by assumption. A lack of deposition by the precursor alone, or a window's upper end, is therefore no sign that it's stable. In the other limit, if its carbon can also become graphite with no barrier, which may be too easy, the precursor alone first goes on depositing at 200 °C in rev-vdW-DF2."}, {"member": "Ru(CH3)Cp(CO)2", "note": "No temperature can be given in rev-vdW-DF2, r²SCAN+rVV10, optB88-vdW and RPBE. The precursor's carbon has no sink in the model's main runs, so any that stays shuts the face, and limits the growth by assumption. A lack of deposition by the precursor alone, or a window's upper end, is therefore no sign that it's stable. In the other limit, if its carbon can also become graphite with no barrier, which may be too easy, the precursor alone first goes on depositing at 400 °C in rev-vdW-DF2."}, {"member": "Ru(CO)5", "note": "Perhaps lower in optB88-vdW and RPBE. The precursor's carbon has no sink in the model's main runs, so any that stays shuts the face, and limits the growth by assumption. A lack of deposition by the precursor alone, or a window's upper end, is therefore no sign that it's stable. In the other limit, if its carbon can also become graphite with no barrier, which may be too easy, the precursor alone first goes on depositing at 75 °C in rev-vdW-DF2.", "rev-vdW-DF2": 348.0, "r²SCAN+rVV10": 398.0}, {"member": "Ru(EtCp)(dmpd)", "note": "No temperature can be given in rev-vdW-DF2, r²SCAN+rVV10, optB88-vdW and RPBE. The precursor's carbon has no sink in the model's main runs, so any that stays shuts the face, and limits the growth by assumption. A lack of deposition by the precursor alone, or a window's upper end, is therefore no sign that it's stable. In the other limit, if its carbon can also become graphite with no barrier, which may be too easy, the precursor alone first goes on depositing at 250 °C in rev-vdW-DF2."}, {"member": "Ru(EtCp)2", "note": "No temperature can be given in rev-vdW-DF2, r²SCAN+rVV10, optB88-vdW and RPBE. The precursor's carbon has no sink in the model's main runs, so any that stays shuts the face, and limits the growth by assumption. A lack of deposition by the precursor alone, or a window's upper end, is therefore no sign that it's stable. In the other limit, if its carbon can also become graphite with no barrier, which may be too easy, the precursor alone first goes on depositing at 250 °C in rev-vdW-DF2."}, {"member": "Ru(Me-amd)2(CO)2", "note": "No temperature can be given in rev-vdW-DF2, r²SCAN+rVV10, optB88-vdW and RPBE. As the precursor lands, a ligand already lets go of much of its hold on the metal, so its binding includes that, and its first barriers aren't those of the whole molecule. Whether a search finds such a form is partly chance, and can make similar precursors' binding differ by over 2 eV. The precursor's carbon has no sink in the model's main runs, so any that stays shuts the face, and limits the growth by assumption. A lack of deposition by the precursor alone, or a window's upper end, is therefore no sign that it's stable. In the other limit, if its carbon can also become graphite with no barrier, which may be too easy, the precursor alone first goes on depositing at 175 °C in rev-vdW-DF2."}, {"member": "Ru(MeCp)2", "note": "No temperature can be given in rev-vdW-DF2, r²SCAN+rVV10, optB88-vdW and RPBE. The precursor's carbon has no sink in the model's main runs, so any that stays shuts the face, and limits the growth by assumption. A lack of deposition by the precursor alone, or a window's upper end, is therefore no sign that it's stable. In the other limit, if its carbon can also become graphite with no barrier, which may be too easy, the precursor alone first goes on depositing at 375 °C in rev-vdW-DF2."}, {"member": "Ru(PF3)5", "note": "None up to 923 K in rev-vdW-DF2 and RPBE.", "r²SCAN+rVV10": 748.0, "optB88-vdW": 648.0}, {"member": "Ru(PhEt)(chd)", "note": "No temperature can be given in rev-vdW-DF2, r²SCAN+rVV10 and RPBE. The precursor's carbon has no sink in the model's main runs, so any that stays shuts the face, and limits the growth by assumption. A lack of deposition by the precursor alone, or a window's upper end, is therefore no sign that it's stable. In the other limit, if its carbon can also become graphite with no barrier, which may be too easy, the precursor alone first goes on depositing at 225 °C in rev-vdW-DF2.", "optB88-vdW": 773.0}, {"member": "Ru(acac)2(CO)2", "note": "No temperature can be given in rev-vdW-DF2, r²SCAN+rVV10, optB88-vdW and RPBE. The precursor's carbon has no sink in the model's main runs, so any that stays shuts the face, and limits the growth by assumption. A lack of deposition by the precursor alone, or a window's upper end, is therefore no sign that it's stable. In the other limit, if its carbon can also become graphite with no barrier, which may be too easy, the precursor alone first goes on depositing at 175 °C in rev-vdW-DF2."}, {"member": "Ru(acac)3", "note": "No temperature can be given in rev-vdW-DF2, r²SCAN+rVV10, optB88-vdW and RPBE. The precursor's carbon has no sink in the model's main runs, so any that stays shuts the face, and limits the growth by assumption. A lack of deposition by the precursor alone, or a window's upper end, is therefore no sign that it's stable. In the other limit, if its carbon can also become graphite with no barrier, which may be too easy, the precursor alone first goes on depositing at 175 °C in rev-vdW-DF2."}, {"member": "Ru(chd)(CO)3", "note": "The precursor's carbon has no sink in the model's main runs, so any that stays shuts the face, and limits the growth by assumption. A lack of deposition by the precursor alone, or a window's upper end, is therefore no sign that it's stable.", "optB88-vdW": 348.0}, {"member": "Ru(cod)(CO)3", "note": "No temperature can be given in rev-vdW-DF2, r²SCAN+rVV10 and RPBE. The precursor's carbon has no sink in the model's main runs, so any that stays shuts the face, and limits the growth by assumption. A lack of deposition by the precursor alone, or a window's upper end, is therefore no sign that it's stable. In the other limit, if its carbon can also become graphite with no barrier, which may be too easy, the precursor alone first goes on depositing at 325 °C in rev-vdW-DF2.", "optB88-vdW": 923.0}, {"member": "Ru(cymene)(chd)", "note": "No temperature can be given in rev-vdW-DF2, r²SCAN+rVV10, optB88-vdW and RPBE. The precursor's carbon has no sink in the model's main runs, so any that stays shuts the face, and limits the growth by assumption. A lack of deposition by the precursor alone, or a window's upper end, is therefore no sign that it's stable. In the other limit, if its carbon can also become graphite with no barrier, which may be too easy, the precursor alone first goes on depositing at 250 °C in rev-vdW-DF2."}, {"member": "Ru(cymene)(tmm)", "note": "No temperature can be given in rev-vdW-DF2, r²SCAN+rVV10, optB88-vdW and RPBE. The precursor's carbon has no sink in the model's main runs, so any that stays shuts the face, and limits the growth by assumption. A lack of deposition by the precursor alone, or a window's upper end, is therefore no sign that it's stable. In the other limit, if its carbon can also become graphite with no barrier, which may be too easy, the precursor alone first goes on depositing at 250 °C in rev-vdW-DF2."}, {"member": "Ru(dmbd)(CO)3", "note": "No temperature can be given in RPBE. With shared crowding, 673 K. The precursor's carbon has no sink in the model's main runs, so any that stays shuts the face, and limits the growth by assumption. A lack of deposition by the precursor alone, or a window's upper end, is therefore no sign that it's stable. In the other limit, if its carbon can also become graphite with no barrier, which may be too easy, the precursor alone first goes on depositing at 275 °C in rev-vdW-DF2.", "rev-vdW-DF2": 698.0, "r²SCAN+rVV10": 723.0, "optB88-vdW": 673.0}, {"member": "Ru(dmpd)2", "note": "No temperature can be given in rev-vdW-DF2, r²SCAN+rVV10, optB88-vdW and RPBE. The precursor's carbon has no sink in the model's main runs, so any that stays shuts the face, and limits the growth by assumption. A lack of deposition by the precursor alone, or a window's upper end, is therefore no sign that it's stable. In the other limit, if its carbon can also become graphite with no barrier, which may be too easy, the precursor alone first goes on depositing at 200 °C in rev-vdW-DF2."}, {"member": "Ru(hfac)2(CO)2", "note": "No temperature can be given in rev-vdW-DF2, r²SCAN+rVV10, optB88-vdW and RPBE. The precursor's carbon has no sink in the model's main runs, so any that stays shuts the face, and limits the growth by assumption. A lack of deposition by the precursor alone, or a window's upper end, is therefore no sign that it's stable. In the other limit, if its carbon can also become graphite with no barrier, which may be too easy, the precursor alone still stops up to 650 °C in rev-vdW-DF2. Other residues, or fragments that don't reach bare C, can still shut the face, so that is no sign of stability either."}, {"member": "Ru(tmm)(CO)3", "note": "No temperature can be given in RPBE. With shared crowding, 598 K. The precursor's carbon has no sink in the model's main runs, so any that stays shuts the face, and limits the growth by assumption. A lack of deposition by the precursor alone, or a window's upper end, is therefore no sign that it's stable. In the other limit, if its carbon can also become graphite with no barrier, which may be too easy, the precursor alone first goes on depositing at 300 °C in rev-vdW-DF2.", "r²SCAN+rVV10": 648.0, "optB88-vdW": 598.0}, {"member": "Ru3(CO)12", "note": "Perhaps lower in RPBE. The precursor's carbon has no sink in the model's main runs, so any that stays shuts the face, and limits the growth by assumption. A lack of deposition by the precursor alone, or a window's upper end, is therefore no sign that it's stable.", "r²SCAN+rVV10": 398.0, "optB88-vdW": 348.0}, {"member": "RuCl4", "note": "RuCl3 (which is assumed to be as volatile as RuI3) leaves as fast as its vapour pressure in the model allows at 400 to 575 °C in rev-vdW-DF2; 350 to 600 °C in r²SCAN+rVV10; 425 to 625 °C in optB88-vdW. That rate is an upper bound, and the pressure can be several powers of ten off, so any etching, onset or end of growth there is unsure. Each functional takes free RuCl4 at its own lowest spin, with 0 unpaired electrons in rev-vdW-DF2, but 4 in r²SCAN+rVV10. On the face they all began from rev-vdW-DF2's spin, so one that favours another may bind it too weakly, by up to several tenths of an eV.", "rev-vdW-DF2": 498.0, "r²SCAN+rVV10": 573.0, "optB88-vdW": 498.0, "RPBE": 698.0}, {"member": "RuCp2", "note": "No temperature can be given in rev-vdW-DF2, r²SCAN+rVV10, optB88-vdW and RPBE. The precursor's carbon has no sink in the model's main runs, so any that stays shuts the face, and limits the growth by assumption. A lack of deposition by the precursor alone, or a window's upper end, is therefore no sign that it's stable. In the other limit, if its carbon can also become graphite with no barrier, which may be too easy, the precursor alone first goes on depositing at 375 °C in rev-vdW-DF2."}, {"member": "RuF5", "note": "None up to 923 K in rev-vdW-DF2, r²SCAN+rVV10, optB88-vdW and RPBE. RuF4 (which is assumed to be as volatile as RhF4) leaves as fast as its vapour pressure in the model allows at 150 °C in optB88-vdW. That rate is an upper bound, and the pressure can be several powers of ten off, so any etching, onset or end of growth there is unsure."}, {"member": "RuH2(PF3)4", "note": "None up to 923 K in RPBE. Perhaps lower in rev-vdW-DF2, r²SCAN+rVV10 and optB88-vdW."}, {"member": "RuOF4", "note": "None up to 923 K in rev-vdW-DF2, r²SCAN+rVV10, optB88-vdW and RPBE. That rate is an upper bound, and the pressure can be several powers of ten off, so any etching, onset or end of growth there is unsure."}, {"member": "[RuCl2(CO)3]2", "note": "The precursor's carbon has no sink in the model's main runs, so any that stays shuts the face, and limits the growth by assumption. A lack of deposition by the precursor alone, or a window's upper end, is therefore no sign that it's stable. In the other limit, if its carbon can also become graphite with no barrier, which may be too easy, the precursor alone first goes on depositing at 300 °C in rev-vdW-DF2. RuCl3 (which is assumed to be as volatile as RuI3) leaves as fast as its vapour pressure in the model allows at 425 to 475 °C in rev-vdW-DF2; 375 to 550 °C in r²SCAN+rVV10; 425 to 525 °C in optB88-vdW. That rate is an upper bound, and the pressure can be several powers of ten off, so any etching, onset or end of growth there is unsure.", "rev-vdW-DF2": 573.0, "optB88-vdW": 598.0}]}, {"quantity": "the lowest temperature at which one dose of the precursor by itself leaves a C atom a nm² in broken ligands, in K", "methods_and_checks": ["Our own mean-field simulations of thermal ALD on one face of the film, every 25 °C from 50 to 650 °C, with rate constants from plane-wave DFT: rev-vdW-DF2's structures and vibrations, and each functional's single points. The model has only the film's own surface and buries free carbon only where a quantity says so, so it can miss the decomposition that ends a real window. It assumes that by-products never return, so that an uphill cycle can run, that a dose of Si or B limits itself, and that just one layer of a compound film can react in a cycle, and mixes freely. It also assumes that H and a co-reactant's own species don't crowd the precursor's, though in DFT's layers they do. Many windows rest on that, so a note gives rev-vdW-DF2's value with shared crowding where it differs. Each cycle has its own list of steps, whose choice can change a carbon-bearing precursor's growth hundreds of times, and decide whether there is any. A full layer can jam, since a step's products need their whole size in it, which can give a false lack of growth. Growth can be very sensitive to those sizes: making one residue 7% smaller cut one cycle's a hundredfold, and giving fragments that differ only in H their own sizes, in place of one, moved some onsets by over 200 K, in several functionals alike. Growth counts as the film's where it's near its composition, the precursor doesn't go on depositing with its residues, and no one foreign solid stays favoured, with over one atom a nm² of its foreign elements on the face, through all the doses (in unlimited growth, the precursor's) of the last cycle, or of most of the last ones where they swing. One usually is after some dose, so a real film may be impure. Growth doesn't count as self-limited where a longer dose of the precursor, or of a co-reactant with Al or Zn, was found to raise the deposit steeply, to several layers. All four functionals put every checked deposition from a halide, a carbonyl or RuO4 too far uphill, by about half of its enthalpy's mean size, so a lack of growth, or etching, may be false even where they agree. This model missed our pass mark against published processes (70% of each outcome right, and temperatures within 50 K, better than guessing their median and 75% in order). So did an earlier version, whose cases guided its changes. It ran at its own doses, on flat faces, and is fitted to no case, but wasn't built blind to any. Growth counted, self-limited or not, at any temperature that the paper tried, unless one foreign solid stayed favoured. The figures are rev-vdW-DF2's. Its new cases are too few for a pass. Of 6 processes that grew the metal, it grew it in 3, but all of those are just old cases with one more dose. In 6 that grew an oxide or a nitride, it grew no metal, but nothing else either. For 7 precursors, its temperatures of decomposition were a mean 219 K from the published ones (42% of the absolute temperature; +162 K with its sign), or 120 K (23%; +40 K) if their carbon can become graphite, against 85 K for guessing their median. Many of the published ones are only upper bounds, and one is disputed. On the old cases, which are no test of the changes, it grew the metal in 19 of the 24 that did (RPBE in 4, and rev-vdW-DF2 in 2 if every adsorbate crowds every other), and wrongly in 3 of the 11 that didn't. It was off by 78 K (16%; +58 K) in 18 lowest reported temperatures of growth, against 47 K for guessing, and by 267 K (50%; +255 K) in 8 of decomposition, or 126 K (24%; +37 K) with graphite, against 86 K. Temperatures outside 50 to 650 °C count as those ends, and without graphite 9 of the 15 precursors didn't decompose below 650 °C. Most of the processes that grew the metal burn the ligands of Ru, Rh or Ir, and none confirms the model's growth from a chloride, or of a silicide or an aluminide. The model also missed our pass mark on published processes for Co, Cu, Ni, Pt, W and four nitrides, with no silicide or aluminide among them. They were listed beforehand, but the model was then changed after runs on closely related cycles, and a few weren't calculated. In rev-vdW-DF2 it grew the metal in 13 of 15 that did (7 if every adsorbate crowds every other, and 4 in RPBE), though two of those were only a Cu precursor's own decomposition. The count stayed at 13 until more of nitrogen's steps were added, which made it 14, but that came after these results had been seen, so the gain is no test. It grew the metal in just 2 of 12 more that had been set aside as poorer tests. It grew a conducting nitride in 2 of 10 that did, and only from 450 °C. Of 28 that gave an oxide, another nitride or nothing, it wrongly grew the conductor in 11 (4 with that crowding), and nothing in 14. With O₂ or O₃ as the only co-reactant, all 12 processes of Co, Cu, Ni and W really gave oxides, but it gave the metal in 7. It was off by a mean 122 K (23% of the absolute temperature; +89 K with its sign) in 11 lowest reported temperatures of growth, most of all on the nitrides, against 79 K for guessing their median. In 11 temperatures of decomposition, many only bounds and none on Cu or Ni, it was off by 264 K (51%; +264 K), or 135 K (26%; +84 K) with graphite, against 66 K. Those figures count as 650 °C the 2 that didn't grow below that, and the 7 that didn't decompose (1 with graphite)."], "members": [{"member": "Ru(C2H5)Cp(CO)2", "note": "Perhaps lower in rev-vdW-DF2, r²SCAN+rVV10, optB88-vdW and RPBE. The precursor's carbon has no sink in the model's main runs, so any that stays shuts the face, and limits the growth by assumption. A lack of deposition by the precursor alone, or a window's upper end, is therefore no sign that it's stable. In the other limit, if its carbon can also become graphite with no barrier, which may be too easy, the precursor alone first goes on depositing at 375 °C in rev-vdW-DF2."}, {"member": "Ru(C6H6)(chd)", "note": "None up to 923 K in RPBE. Perhaps lower in rev-vdW-DF2, r²SCAN+rVV10 and optB88-vdW. The precursor's carbon has no sink in the model's main runs, so any that stays shuts the face, and limits the growth by assumption. A lack of deposition by the precursor alone, or a window's upper end, is therefore no sign that it's stable. In the other limit, if its carbon can also become graphite with no barrier, which may be too easy, the precursor alone first goes on depositing at 50 °C in rev-vdW-DF2."}, {"member": "Ru(C6H6)(tmm)", "note": "None up to 923 K in RPBE. Perhaps lower in rev-vdW-DF2, r²SCAN+rVV10 and optB88-vdW. The precursor's carbon has no sink in the model's main runs, so any that stays shuts the face, and limits the growth by assumption. A lack of deposition by the precursor alone, or a window's upper end, is therefore no sign that it's stable. In the other limit, if its carbon can also become graphite with no barrier, which may be too easy, the precursor alone first goes on depositing at 275 °C in rev-vdW-DF2."}, {"member": "Ru(CH2CHCH2)2(cod)", "note": "None up to 923 K in RPBE. Perhaps lower in rev-vdW-DF2, r²SCAN+rVV10 and optB88-vdW. The precursor's carbon has no sink in the model's main runs, so any that stays shuts the face, and limits the growth by assumption. A lack of deposition by the precursor alone, or a window's upper end, is therefore no sign that it's stable. In the other limit, if its carbon can also become graphite with no barrier, which may be too easy, the precursor alone first goes on depositing at 350 °C in rev-vdW-DF2."}, {"member": "Ru(CH2CHCHCH2)(CO)3", "note": "Perhaps lower in rev-vdW-DF2, r²SCAN+rVV10, optB88-vdW and RPBE. As the precursor lands, a ligand already lets go of much of its hold on the metal, so its binding includes that, and its first barriers aren't those of the whole molecule. Whether a search finds such a form is partly chance, and can make similar precursors' binding differ by over 2 eV. The precursor's carbon has no sink in the model's main runs, so any that stays shuts the face, and limits the growth by assumption. A lack of deposition by the precursor alone, or a window's upper end, is therefore no sign that it's stable. In the other limit, if its carbon can also become graphite with no barrier, which may be too easy, the precursor alone first goes on depositing at 250 °C in rev-vdW-DF2."}, {"member": "Ru(CH2CHCHCH2)(PhEt)", "note": "Perhaps lower in rev-vdW-DF2, r²SCAN+rVV10, optB88-vdW and RPBE. As the precursor lands, a ligand already lets go of much of its hold on the metal, so its binding includes that, and its first barriers aren't those of the whole molecule. Whether a search finds such a form is partly chance, and can make similar precursors' binding differ by over 2 eV. The precursor's carbon has no sink in the model's main runs, so any that stays shuts the face, and limits the growth by assumption. A lack of deposition by the precursor alone, or a window's upper end, is therefore no sign that it's stable. In the other limit, if its carbon can also become graphite with no barrier, which may be too easy, the precursor alone first goes on depositing at 200 °C in rev-vdW-DF2."}, {"member": "Ru(CH3)Cp(CO)2", "note": "Perhaps lower in rev-vdW-DF2, r²SCAN+rVV10, optB88-vdW and RPBE. The precursor's carbon has no sink in the model's main runs, so any that stays shuts the face, and limits the growth by assumption. A lack of deposition by the precursor alone, or a window's upper end, is therefore no sign that it's stable. In the other limit, if its carbon can also become graphite with no barrier, which may be too easy, the precursor alone first goes on depositing at 400 °C in rev-vdW-DF2."}, {"member": "Ru(CO)5", "note": "None up to 923 K in RPBE. The precursor's carbon has no sink in the model's main runs, so any that stays shuts the face, and limits the growth by assumption. A lack of deposition by the precursor alone, or a window's upper end, is therefore no sign that it's stable. In the other limit, if its carbon can also become graphite with no barrier, which may be too easy, the precursor alone first goes on depositing at 75 °C in rev-vdW-DF2.", "rev-vdW-DF2": 848.0, "r²SCAN+rVV10": 898.0, "optB88-vdW": 848.0}, {"member": "Ru(EtCp)(dmpd)", "note": "None up to 923 K in RPBE. Perhaps lower in rev-vdW-DF2, r²SCAN+rVV10 and optB88-vdW. The precursor's carbon has no sink in the model's main runs, so any that stays shuts the face, and limits the growth by assumption. A lack of deposition by the precursor alone, or a window's upper end, is therefore no sign that it's stable. In the other limit, if its carbon can also become graphite with no barrier, which may be too easy, the precursor alone first goes on depositing at 250 °C in rev-vdW-DF2."}, {"member": "Ru(EtCp)2", "note": "None up to 923 K in RPBE. Perhaps lower in rev-vdW-DF2, r²SCAN+rVV10 and optB88-vdW. The precursor's carbon has no sink in the model's main runs, so any that stays shuts the face, and limits the growth by assumption. A lack of deposition by the precursor alone, or a window's upper end, is therefore no sign that it's stable. In the other limit, if its carbon can also become graphite with no barrier, which may be too easy, the precursor alone first goes on depositing at 250 °C in rev-vdW-DF2."}, {"member": "Ru(Me-amd)2(CO)2", "note": "Perhaps lower in rev-vdW-DF2, r²SCAN+rVV10, optB88-vdW and RPBE. As the precursor lands, a ligand already lets go of much of its hold on the metal, so its binding includes that, and its first barriers aren't those of the whole molecule. Whether a search finds such a form is partly chance, and can make similar precursors' binding differ by over 2 eV. The precursor's carbon has no sink in the model's main runs, so any that stays shuts the face, and limits the growth by assumption. A lack of deposition by the precursor alone, or a window's upper end, is therefore no sign that it's stable. In the other limit, if its carbon can also become graphite with no barrier, which may be too easy, the precursor alone first goes on depositing at 175 °C in rev-vdW-DF2."}, {"member": "Ru(MeCp)2", "note": "None up to 923 K in RPBE. Perhaps lower in rev-vdW-DF2, r²SCAN+rVV10 and optB88-vdW. The precursor's carbon has no sink in the model's main runs, so any that stays shuts the face, and limits the growth by assumption. A lack of deposition by the precursor alone, or a window's upper end, is therefore no sign that it's stable. In the other limit, if its carbon can also become graphite with no barrier, which may be too easy, the precursor alone first goes on depositing at 375 °C in rev-vdW-DF2."}, {"member": "Ru(PhEt)(chd)", "note": "None up to 923 K in RPBE. Perhaps lower in rev-vdW-DF2, r²SCAN+rVV10 and optB88-vdW. The precursor's carbon has no sink in the model's main runs, so any that stays shuts the face, and limits the growth by assumption. A lack of deposition by the precursor alone, or a window's upper end, is therefore no sign that it's stable. In the other limit, if its carbon can also become graphite with no barrier, which may be too easy, the precursor alone first goes on depositing at 225 °C in rev-vdW-DF2."}, {"member": "Ru(acac)2(CO)2", "note": "None up to 923 K in RPBE. Perhaps lower in rev-vdW-DF2, r²SCAN+rVV10 and optB88-vdW. The precursor's carbon has no sink in the model's main runs, so any that stays shuts the face, and limits the growth by assumption. A lack of deposition by the precursor alone, or a window's upper end, is therefore no sign that it's stable. In the other limit, if its carbon can also become graphite with no barrier, which may be too easy, the precursor alone first goes on depositing at 175 °C in rev-vdW-DF2."}, {"member": "Ru(acac)3", "note": "None up to 923 K in RPBE. Perhaps lower in rev-vdW-DF2, r²SCAN+rVV10 and optB88-vdW. The precursor's carbon has no sink in the model's main runs, so any that stays shuts the face, and limits the growth by assumption. A lack of deposition by the precursor alone, or a window's upper end, is therefore no sign that it's stable. In the other limit, if its carbon can also become graphite with no barrier, which may be too easy, the precursor alone first goes on depositing at 175 °C in rev-vdW-DF2."}, {"member": "Ru(chd)(CO)3", "note": "The precursor's carbon has no sink in the model's main runs, so any that stays shuts the face, and limits the growth by assumption. A lack of deposition by the precursor alone, or a window's upper end, is therefore no sign that it's stable.", "rev-vdW-DF2": 598.0, "optB88-vdW": 573.0}, {"member": "Ru(cod)(CO)3", "note": "Perhaps lower in rev-vdW-DF2, r²SCAN+rVV10, optB88-vdW and RPBE. The precursor's carbon has no sink in the model's main runs, so any that stays shuts the face, and limits the growth by assumption. A lack of deposition by the precursor alone, or a window's upper end, is therefore no sign that it's stable. In the other limit, if its carbon can also become graphite with no barrier, which may be too easy, the precursor alone first goes on depositing at 325 °C in rev-vdW-DF2."}, {"member": "Ru(cymene)(chd)", "note": "None up to 923 K in RPBE. Perhaps lower in rev-vdW-DF2, r²SCAN+rVV10 and optB88-vdW. The precursor's carbon has no sink in the model's main runs, so any that stays shuts the face, and limits the growth by assumption. A lack of deposition by the precursor alone, or a window's upper end, is therefore no sign that it's stable. In the other limit, if its carbon can also become graphite with no barrier, which may be too easy, the precursor alone first goes on depositing at 250 °C in rev-vdW-DF2."}, {"member": "Ru(cymene)(tmm)", "note": "None up to 923 K in RPBE. Perhaps lower in rev-vdW-DF2, r²SCAN+rVV10 and optB88-vdW. The precursor's carbon has no sink in the model's main runs, so any that stays shuts the face, and limits the growth by assumption. A lack of deposition by the precursor alone, or a window's upper end, is therefore no sign that it's stable. In the other limit, if its carbon can also become graphite with no barrier, which may be too easy, the precursor alone first goes on depositing at 250 °C in rev-vdW-DF2."}, {"member": "Ru(dmbd)(CO)3", "note": "Perhaps lower in rev-vdW-DF2, r²SCAN+rVV10, optB88-vdW and RPBE. The precursor's carbon has no sink in the model's main runs, so any that stays shuts the face, and limits the growth by assumption. A lack of deposition by the precursor alone, or a window's upper end, is therefore no sign that it's stable. In the other limit, if its carbon can also become graphite with no barrier, which may be too easy, the precursor alone first goes on depositing at 275 °C in rev-vdW-DF2."}, {"member": "Ru(dmpd)2", "note": "None up to 923 K in RPBE. Perhaps lower in rev-vdW-DF2, r²SCAN+rVV10 and optB88-vdW. The precursor's carbon has no sink in the model's main runs, so any that stays shuts the face, and limits the growth by assumption. A lack of deposition by the precursor alone, or a window's upper end, is therefore no sign that it's stable. In the other limit, if its carbon can also become graphite with no barrier, which may be too easy, the precursor alone first goes on depositing at 200 °C in rev-vdW-DF2."}, {"member": "Ru(hfac)2(CO)2", "note": "None up to 923 K in RPBE. Perhaps lower in optB88-vdW. The precursor's carbon has no sink in the model's main runs, so any that stays shuts the face, and limits the growth by assumption. A lack of deposition by the precursor alone, or a window's upper end, is therefore no sign that it's stable. In the other limit, if its carbon can also become graphite with no barrier, which may be too easy, the precursor alone still stops up to 650 °C in rev-vdW-DF2. Other residues, or fragments that don't reach bare C, can still shut the face, so that is no sign of stability either.", "rev-vdW-DF2": 348.0}, {"member": "Ru(tmm)(CO)3", "note": "Perhaps lower in rev-vdW-DF2, r²SCAN+rVV10, optB88-vdW and RPBE. The precursor's carbon has no sink in the model's main runs, so any that stays shuts the face, and limits the growth by assumption. A lack of deposition by the precursor alone, or a window's upper end, is therefore no sign that it's stable. In the other limit, if its carbon can also become graphite with no barrier, which may be too easy, the precursor alone first goes on depositing at 300 °C in rev-vdW-DF2."}, {"member": "Ru3(CO)12", "note": "None up to 923 K in RPBE. The precursor's carbon has no sink in the model's main runs, so any that stays shuts the face, and limits the growth by assumption. A lack of deposition by the precursor alone, or a window's upper end, is therefore no sign that it's stable.", "rev-vdW-DF2": 848.0, "r²SCAN+rVV10": 898.0, "optB88-vdW": 848.0}, {"member": "RuCp2", "note": "None up to 923 K in RPBE. Perhaps lower in rev-vdW-DF2, r²SCAN+rVV10 and optB88-vdW. The precursor's carbon has no sink in the model's main runs, so any that stays shuts the face, and limits the growth by assumption. A lack of deposition by the precursor alone, or a window's upper end, is therefore no sign that it's stable. In the other limit, if its carbon can also become graphite with no barrier, which may be too easy, the precursor alone first goes on depositing at 375 °C in rev-vdW-DF2."}, {"member": "[RuCl2(CO)3]2", "note": "None up to 923 K in rev-vdW-DF2, r²SCAN+rVV10, optB88-vdW and RPBE. The precursor's carbon has no sink in the model's main runs, so any that stays shuts the face, and limits the growth by assumption. A lack of deposition by the precursor alone, or a window's upper end, is therefore no sign that it's stable. In the other limit, if its carbon can also become graphite with no barrier, which may be too easy, the precursor alone first goes on depositing at 300 °C in rev-vdW-DF2. RuCl3 (which is assumed to be as volatile as RuI3) leaves as fast as its vapour pressure in the model allows at 425 to 475 °C in rev-vdW-DF2; 375 to 550 °C in r²SCAN+rVV10; 425 to 525 °C in optB88-vdW. That rate is an upper bound, and the pressure can be several powers of ten off, so any etching, onset or end of growth there is unsure."}]}, {"quantity": "the lowest temperature at which the precursor by itself goes on depositing if its carbon can also become graphite with no barrier, in K", "methods_and_checks": ["Our own mean-field simulations of thermal ALD on one face of the film, every 25 °C from 50 to 650 °C, with rate constants from plane-wave DFT: rev-vdW-DF2's structures and vibrations, and each functional's single points. The model has only the film's own surface and buries free carbon only where a quantity says so, so it can miss the decomposition that ends a real window. It assumes that by-products never return, so that an uphill cycle can run, that a dose of Si or B limits itself, and that just one layer of a compound film can react in a cycle, and mixes freely. It also assumes that H and a co-reactant's own species don't crowd the precursor's, though in DFT's layers they do. Many windows rest on that, so a note gives rev-vdW-DF2's value with shared crowding where it differs. Each cycle has its own list of steps, whose choice can change a carbon-bearing precursor's growth hundreds of times, and decide whether there is any. A full layer can jam, since a step's products need their whole size in it, which can give a false lack of growth. Growth can be very sensitive to those sizes: making one residue 7% smaller cut one cycle's a hundredfold, and giving fragments that differ only in H their own sizes, in place of one, moved some onsets by over 200 K, in several functionals alike. Growth counts as the film's where it's near its composition, the precursor doesn't go on depositing with its residues, and no one foreign solid stays favoured, with over one atom a nm² of its foreign elements on the face, through all the doses (in unlimited growth, the precursor's) of the last cycle, or of most of the last ones where they swing. One usually is after some dose, so a real film may be impure. Growth doesn't count as self-limited where a longer dose of the precursor, or of a co-reactant with Al or Zn, was found to raise the deposit steeply, to several layers. All four functionals put every checked deposition from a halide, a carbonyl or RuO4 too far uphill, by about half of its enthalpy's mean size, so a lack of growth, or etching, may be false even where they agree. This model missed our pass mark against published processes (70% of each outcome right, and temperatures within 50 K, better than guessing their median and 75% in order). So did an earlier version, whose cases guided its changes. It ran at its own doses, on flat faces, and is fitted to no case, but wasn't built blind to any. Growth counted, self-limited or not, at any temperature that the paper tried, unless one foreign solid stayed favoured. The figures are rev-vdW-DF2's. Its new cases are too few for a pass. Of 6 processes that grew the metal, it grew it in 3, but all of those are just old cases with one more dose. In 6 that grew an oxide or a nitride, it grew no metal, but nothing else either. For 7 precursors, its temperatures of decomposition were a mean 219 K from the published ones (42% of the absolute temperature; +162 K with its sign), or 120 K (23%; +40 K) if their carbon can become graphite, against 85 K for guessing their median. Many of the published ones are only upper bounds, and one is disputed. On the old cases, which are no test of the changes, it grew the metal in 19 of the 24 that did (RPBE in 4, and rev-vdW-DF2 in 2 if every adsorbate crowds every other), and wrongly in 3 of the 11 that didn't. It was off by 78 K (16%; +58 K) in 18 lowest reported temperatures of growth, against 47 K for guessing, and by 267 K (50%; +255 K) in 8 of decomposition, or 126 K (24%; +37 K) with graphite, against 86 K. Temperatures outside 50 to 650 °C count as those ends, and without graphite 9 of the 15 precursors didn't decompose below 650 °C. Most of the processes that grew the metal burn the ligands of Ru, Rh or Ir, and none confirms the model's growth from a chloride, or of a silicide or an aluminide. The model also missed our pass mark on published processes for Co, Cu, Ni, Pt, W and four nitrides, with no silicide or aluminide among them. They were listed beforehand, but the model was then changed after runs on closely related cycles, and a few weren't calculated. In rev-vdW-DF2 it grew the metal in 13 of 15 that did (7 if every adsorbate crowds every other, and 4 in RPBE), though two of those were only a Cu precursor's own decomposition. The count stayed at 13 until more of nitrogen's steps were added, which made it 14, but that came after these results had been seen, so the gain is no test. It grew the metal in just 2 of 12 more that had been set aside as poorer tests. It grew a conducting nitride in 2 of 10 that did, and only from 450 °C. Of 28 that gave an oxide, another nitride or nothing, it wrongly grew the conductor in 11 (4 with that crowding), and nothing in 14. With O₂ or O₃ as the only co-reactant, all 12 processes of Co, Cu, Ni and W really gave oxides, but it gave the metal in 7. It was off by a mean 122 K (23% of the absolute temperature; +89 K with its sign) in 11 lowest reported temperatures of growth, most of all on the nitrides, against 79 K for guessing their median. In 11 temperatures of decomposition, many only bounds and none on Cu or Ni, it was off by 264 K (51%; +264 K), or 135 K (26%; +84 K) with graphite, against 66 K. Those figures count as 650 °C the 2 that didn't grow below that, and the 7 that didn't decompose (1 with graphite)."], "members": [{"member": "Ru(C2H5)Cp(CO)2", "note": "The precursor's carbon has no sink in the model's main runs, so any that stays shuts the face, and limits the growth by assumption. A lack of deposition by the precursor alone, or a window's upper end, is therefore no sign that it's stable. In the other limit, if its carbon can also become graphite with no barrier, which may be too easy, the precursor alone first goes on depositing at 375 °C in rev-vdW-DF2.", "rev-vdW-DF2": 648.0, "r²SCAN+rVV10": 673.0, "RPBE": 573.0}, {"member": "Ru(C6H6)(chd)", "note": "No temperature can be given in RPBE. Perhaps lower in rev-vdW-DF2, r²SCAN+rVV10 and optB88-vdW. The precursor's carbon has no sink in the model's main runs, so any that stays shuts the face, and limits the growth by assumption. A lack of deposition by the precursor alone, or a window's upper end, is therefore no sign that it's stable. In the other limit, if its carbon can also become graphite with no barrier, which may be too easy, the precursor alone first goes on depositing at 50 °C in rev-vdW-DF2."}, {"member": "Ru(C6H6)(tmm)", "note": "No temperature can be given in RPBE. The precursor's carbon has no sink in the model's main runs, so any that stays shuts the face, and limits the growth by assumption. A lack of deposition by the precursor alone, or a window's upper end, is therefore no sign that it's stable. In the other limit, if its carbon can also become graphite with no barrier, which may be too easy, the precursor alone first goes on depositing at 275 °C in rev-vdW-DF2.", "rev-vdW-DF2": 548.0, "r²SCAN+rVV10": 523.0, "optB88-vdW": 548.0}, {"member": "Ru(CH2CHCH2)2(cod)", "note": "No temperature can be given in RPBE. The precursor's carbon has no sink in the model's main runs, so any that stays shuts the face, and limits the growth by assumption. A lack of deposition by the precursor alone, or a window's upper end, is therefore no sign that it's stable. In the other limit, if its carbon can also become graphite with no barrier, which may be too easy, the precursor alone first goes on depositing at 350 °C in rev-vdW-DF2.", "r²SCAN+rVV10": 648.0, "optB88-vdW": 598.0}, {"member": "Ru(CH2CHCHCH2)(CO)3", "note": "As the precursor lands, a ligand already lets go of much of its hold on the metal, so its binding includes that, and its first barriers aren't those of the whole molecule. Whether a search finds such a form is partly chance, and can make similar precursors' binding differ by over 2 eV. The precursor's carbon has no sink in the model's main runs, so any that stays shuts the face, and limits the growth by assumption. A lack of deposition by the precursor alone, or a window's upper end, is therefore no sign that it's stable. In the other limit, if its carbon can also become graphite with no barrier, which may be too easy, the precursor alone first goes on depositing at 250 °C in rev-vdW-DF2.", "rev-vdW-DF2": 523.0, "r²SCAN+rVV10": 523.0, "optB88-vdW": 523.0, "RPBE": 448.0}, {"member": "Ru(CH2CHCHCH2)(PhEt)", "note": "As the precursor lands, a ligand already lets go of much of its hold on the metal, so its binding includes that, and its first barriers aren't those of the whole molecule. Whether a search finds such a form is partly chance, and can make similar precursors' binding differ by over 2 eV. The precursor's carbon has no sink in the model's main runs, so any that stays shuts the face, and limits the growth by assumption. A lack of deposition by the precursor alone, or a window's upper end, is therefore no sign that it's stable. In the other limit, if its carbon can also become graphite with no barrier, which may be too easy, the precursor alone first goes on depositing at 200 °C in rev-vdW-DF2.", "rev-vdW-DF2": 473.0, "r²SCAN+rVV10": 498.0, "optB88-vdW": 523.0, "RPBE": 448.0}, {"member": "Ru(CH3)Cp(CO)2", "note": "With shared crowding, 648 K. The precursor's carbon has no sink in the model's main runs, so any that stays shuts the face, and limits the growth by assumption. A lack of deposition by the precursor alone, or a window's upper end, is therefore no sign that it's stable. In the other limit, if its carbon can also become graphite with no barrier, which may be too easy, the precursor alone first goes on depositing at 400 °C in rev-vdW-DF2.", "rev-vdW-DF2": 673.0, "r²SCAN+rVV10": 723.0, "optB88-vdW": 673.0, "RPBE": 573.0}, {"member": "Ru(CO)5", "note": "Perhaps lower in optB88-vdW and RPBE. The precursor's carbon has no sink in the model's main runs, so any that stays shuts the face, and limits the growth by assumption. A lack of deposition by the precursor alone, or a window's upper end, is therefore no sign that it's stable. In the other limit, if its carbon can also become graphite with no barrier, which may be too easy, the precursor alone first goes on depositing at 75 °C in rev-vdW-DF2.", "rev-vdW-DF2": 348.0, "r²SCAN+rVV10": 398.0}, {"member": "Ru(EtCp)(dmpd)", "note": "No temperature can be given in RPBE. The precursor's carbon has no sink in the model's main runs, so any that stays shuts the face, and limits the growth by assumption. A lack of deposition by the precursor alone, or a window's upper end, is therefore no sign that it's stable. In the other limit, if its carbon can also become graphite with no barrier, which may be too easy, the precursor alone first goes on depositing at 250 °C in rev-vdW-DF2.", "rev-vdW-DF2": 523.0, "r²SCAN+rVV10": 548.0, "optB88-vdW": 523.0}, {"member": "Ru(EtCp)2", "note": "No temperature can be given in RPBE. With shared crowding, 548 K. The precursor's carbon has no sink in the model's main runs, so any that stays shuts the face, and limits the growth by assumption. A lack of deposition by the precursor alone, or a window's upper end, is therefore no sign that it's stable. In the other limit, if its carbon can also become graphite with no barrier, which may be too easy, the precursor alone first goes on depositing at 250 °C in rev-vdW-DF2.", "rev-vdW-DF2": 523.0, "r²SCAN+rVV10": 523.0, "optB88-vdW": 523.0}, {"member": "Ru(Me-amd)2(CO)2", "note": "No temperature can be given in RPBE. As the precursor lands, a ligand already lets go of much of its hold on the metal, so its binding includes that, and its first barriers aren't those of the whole molecule. Whether a search finds such a form is partly chance, and can make similar precursors' binding differ by over 2 eV. The precursor's carbon has no sink in the model's main runs, so any that stays shuts the face, and limits the growth by assumption. A lack of deposition by the precursor alone, or a window's upper end, is therefore no sign that it's stable. In the other limit, if its carbon can also become graphite with no barrier, which may be too easy, the precursor alone first goes on depositing at 175 °C in rev-vdW-DF2.", "rev-vdW-DF2": 448.0, "r²SCAN+rVV10": 473.0, "optB88-vdW": 448.0}, {"member": "Ru(MeCp)2", "note": "No temperature can be given in RPBE. The precursor's carbon has no sink in the model's main runs, so any that stays shuts the face, and limits the growth by assumption. A lack of deposition by the precursor alone, or a window's upper end, is therefore no sign that it's stable. In the other limit, if its carbon can also become graphite with no barrier, which may be too easy, the precursor alone first goes on depositing at 375 °C in rev-vdW-DF2.", "rev-vdW-DF2": 648.0, "r²SCAN+rVV10": 698.0, "optB88-vdW": 648.0}, {"member": "Ru(PhEt)(chd)", "note": "No temperature can be given in RPBE. With shared crowding, 523 K. The precursor's carbon has no sink in the model's main runs, so any that stays shuts the face, and limits the growth by assumption. A lack of deposition by the precursor alone, or a window's upper end, is therefore no sign that it's stable. In the other limit, if its carbon can also become graphite with no barrier, which may be too easy, the precursor alone first goes on depositing at 225 °C in rev-vdW-DF2.", "rev-vdW-DF2": 498.0, "r²SCAN+rVV10": 548.0, "optB88-vdW": 498.0}, {"member": "Ru(acac)2(CO)2", "note": "No temperature can be given in RPBE. The precursor's carbon has no sink in the model's main runs, so any that stays shuts the face, and limits the growth by assumption. A lack of deposition by the precursor alone, or a window's upper end, is therefore no sign that it's stable. In the other limit, if its carbon can also become graphite with no barrier, which may be too easy, the precursor alone first goes on depositing at 175 °C in rev-vdW-DF2.", "rev-vdW-DF2": 448.0, "r²SCAN+rVV10": 473.0, "optB88-vdW": 423.0}, {"member": "Ru(acac)3", "note": "No temperature can be given in RPBE. The precursor's carbon has no sink in the model's main runs, so any that stays shuts the face, and limits the growth by assumption. A lack of deposition by the precursor alone, or a window's upper end, is therefore no sign that it's stable. In the other limit, if its carbon can also become graphite with no barrier, which may be too easy, the precursor alone first goes on depositing at 175 °C in rev-vdW-DF2.", "rev-vdW-DF2": 448.0, "r²SCAN+rVV10": 498.0, "optB88-vdW": 448.0}, {"member": "Ru(chd)(CO)3", "note": "The precursor's carbon has no sink in the model's main runs, so any that stays shuts the face, and limits the growth by assumption. A lack of deposition by the precursor alone, or a window's upper end, is therefore no sign that it's stable.", "optB88-vdW": 348.0}, {"member": "Ru(cod)(CO)3", "note": "The precursor's carbon has no sink in the model's main runs, so any that stays shuts the face, and limits the growth by assumption. A lack of deposition by the precursor alone, or a window's upper end, is therefore no sign that it's stable. In the other limit, if its carbon can also become graphite with no barrier, which may be too easy, the precursor alone first goes on depositing at 325 °C in rev-vdW-DF2.", "rev-vdW-DF2": 598.0, "optB88-vdW": 673.0, "RPBE": 698.0}, {"member": "Ru(cymene)(chd)", "note": "No temperature can be given in RPBE. The precursor's carbon has no sink in the model's main runs, so any that stays shuts the face, and limits the growth by assumption. A lack of deposition by the precursor alone, or a window's upper end, is therefore no sign that it's stable. In the other limit, if its carbon can also become graphite with no barrier, which may be too easy, the precursor alone first goes on depositing at 250 °C in rev-vdW-DF2.", "rev-vdW-DF2": 523.0, "r²SCAN+rVV10": 573.0, "optB88-vdW": 498.0}, {"member": "Ru(cymene)(tmm)", "note": "No temperature can be given in RPBE. The precursor's carbon has no sink in the model's main runs, so any that stays shuts the face, and limits the growth by assumption. A lack of deposition by the precursor alone, or a window's upper end, is therefore no sign that it's stable. In the other limit, if its carbon can also become graphite with no barrier, which may be too easy, the precursor alone first goes on depositing at 250 °C in rev-vdW-DF2.", "rev-vdW-DF2": 523.0, "r²SCAN+rVV10": 573.0, "optB88-vdW": 523.0}, {"member": "Ru(dmbd)(CO)3", "note": "With shared crowding, 573 K. The precursor's carbon has no sink in the model's main runs, so any that stays shuts the face, and limits the growth by assumption. A lack of deposition by the precursor alone, or a window's upper end, is therefore no sign that it's stable. In the other limit, if its carbon can also become graphite with no barrier, which may be too easy, the precursor alone first goes on depositing at 275 °C in rev-vdW-DF2.", "rev-vdW-DF2": 548.0, "r²SCAN+rVV10": 548.0, "optB88-vdW": 548.0, "RPBE": 473.0}, {"member": "Ru(dmpd)2", "note": "No temperature can be given in RPBE. The precursor's carbon has no sink in the model's main runs, so any that stays shuts the face, and limits the growth by assumption. A lack of deposition by the precursor alone, or a window's upper end, is therefore no sign that it's stable. In the other limit, if its carbon can also become graphite with no barrier, which may be too easy, the precursor alone first goes on depositing at 200 °C in rev-vdW-DF2.", "rev-vdW-DF2": 473.0, "r²SCAN+rVV10": 498.0, "optB88-vdW": 473.0}, {"member": "Ru(hfac)2(CO)2", "note": "No temperature can be given in rev-vdW-DF2, r²SCAN+rVV10, optB88-vdW and RPBE. The precursor's carbon has no sink in the model's main runs, so any that stays shuts the face, and limits the growth by assumption. A lack of deposition by the precursor alone, or a window's upper end, is therefore no sign that it's stable. In the other limit, if its carbon can also become graphite with no barrier, which may be too easy, the precursor alone still stops up to 650 °C in rev-vdW-DF2. Other residues, or fragments that don't reach bare C, can still shut the face, so that is no sign of stability either."}, {"member": "Ru(tmm)(CO)3", "note": "The precursor's carbon has no sink in the model's main runs, so any that stays shuts the face, and limits the growth by assumption. A lack of deposition by the precursor alone, or a window's upper end, is therefore no sign that it's stable. In the other limit, if its carbon can also become graphite with no barrier, which may be too easy, the precursor alone first goes on depositing at 300 °C in rev-vdW-DF2.", "rev-vdW-DF2": 573.0, "r²SCAN+rVV10": 598.0, "optB88-vdW": 573.0, "RPBE": 473.0}, {"member": "Ru3(CO)12", "note": "Perhaps lower in RPBE. The precursor's carbon has no sink in the model's main runs, so any that stays shuts the face, and limits the growth by assumption. A lack of deposition by the precursor alone, or a window's upper end, is therefore no sign that it's stable.", "r²SCAN+rVV10": 398.0, "optB88-vdW": 348.0}, {"member": "RuCp2", "note": "No temperature can be given in RPBE. The precursor's carbon has no sink in the model's main runs, so any that stays shuts the face, and limits the growth by assumption. A lack of deposition by the precursor alone, or a window's upper end, is therefore no sign that it's stable. In the other limit, if its carbon can also become graphite with no barrier, which may be too easy, the precursor alone first goes on depositing at 375 °C in rev-vdW-DF2.", "rev-vdW-DF2": 648.0, "r²SCAN+rVV10": 673.0}, {"member": "[RuCl2(CO)3]2", "note": "The precursor's carbon has no sink in the model's main runs, so any that stays shuts the face, and limits the growth by assumption. A lack of deposition by the precursor alone, or a window's upper end, is therefore no sign that it's stable. In the other limit, if its carbon can also become graphite with no barrier, which may be too easy, the precursor alone first goes on depositing at 300 °C in rev-vdW-DF2. RuCl3 (which is assumed to be as volatile as RuI3) leaves as fast as its vapour pressure in the model allows at 425 to 475 °C in rev-vdW-DF2; 375 to 550 °C in r²SCAN+rVV10; 425 to 525 °C in optB88-vdW. That rate is an upper bound, and the pressure can be several powers of ten off, so any etching, onset or end of growth there is unsure.", "rev-vdW-DF2": 573.0, "optB88-vdW": 598.0}]}, {"quantity": "the width of the film's window of self-limited growth up to 400 °C, in K (25 for each temperature in it)", "methods_and_checks": ["Our own mean-field simulations of thermal ALD on one face of the film, every 25 °C from 50 to 650 °C, with rate constants from plane-wave DFT: rev-vdW-DF2's structures and vibrations, and each functional's single points. The model has only the film's own surface and buries free carbon only where a quantity says so, so it can miss the decomposition that ends a real window. It assumes that by-products never return, so that an uphill cycle can run, that a dose of Si or B limits itself, and that just one layer of a compound film can react in a cycle, and mixes freely. It also assumes that H and a co-reactant's own species don't crowd the precursor's, though in DFT's layers they do. Many windows rest on that, so a note gives rev-vdW-DF2's value with shared crowding where it differs. Each cycle has its own list of steps, whose choice can change a carbon-bearing precursor's growth hundreds of times, and decide whether there is any. A full layer can jam, since a step's products need their whole size in it, which can give a false lack of growth. Growth can be very sensitive to those sizes: making one residue 7% smaller cut one cycle's a hundredfold, and giving fragments that differ only in H their own sizes, in place of one, moved some onsets by over 200 K, in several functionals alike. Growth counts as the film's where it's near its composition, the precursor doesn't go on depositing with its residues, and no one foreign solid stays favoured, with over one atom a nm² of its foreign elements on the face, through all the doses (in unlimited growth, the precursor's) of the last cycle, or of most of the last ones where they swing. One usually is after some dose, so a real film may be impure. Growth doesn't count as self-limited where a longer dose of the precursor, or of a co-reactant with Al or Zn, was found to raise the deposit steeply, to several layers. All four functionals put every checked deposition from a halide, a carbonyl or RuO4 too far uphill, by about half of its enthalpy's mean size, so a lack of growth, or etching, may be false even where they agree. This model missed our pass mark against published processes (70% of each outcome right, and temperatures within 50 K, better than guessing their median and 75% in order). So did an earlier version, whose cases guided its changes. It ran at its own doses, on flat faces, and is fitted to no case, but wasn't built blind to any. Growth counted, self-limited or not, at any temperature that the paper tried, unless one foreign solid stayed favoured. The figures are rev-vdW-DF2's. Its new cases are too few for a pass. Of 6 processes that grew the metal, it grew it in 3, but all of those are just old cases with one more dose. In 6 that grew an oxide or a nitride, it grew no metal, but nothing else either. For 7 precursors, its temperatures of decomposition were a mean 219 K from the published ones (42% of the absolute temperature; +162 K with its sign), or 120 K (23%; +40 K) if their carbon can become graphite, against 85 K for guessing their median. Many of the published ones are only upper bounds, and one is disputed. On the old cases, which are no test of the changes, it grew the metal in 19 of the 24 that did (RPBE in 4, and rev-vdW-DF2 in 2 if every adsorbate crowds every other), and wrongly in 3 of the 11 that didn't. It was off by 78 K (16%; +58 K) in 18 lowest reported temperatures of growth, against 47 K for guessing, and by 267 K (50%; +255 K) in 8 of decomposition, or 126 K (24%; +37 K) with graphite, against 86 K. Temperatures outside 50 to 650 °C count as those ends, and without graphite 9 of the 15 precursors didn't decompose below 650 °C. Most of the processes that grew the metal burn the ligands of Ru, Rh or Ir, and none confirms the model's growth from a chloride, or of a silicide or an aluminide. The model also missed our pass mark on published processes for Co, Cu, Ni, Pt, W and four nitrides, with no silicide or aluminide among them. They were listed beforehand, but the model was then changed after runs on closely related cycles, and a few weren't calculated. In rev-vdW-DF2 it grew the metal in 13 of 15 that did (7 if every adsorbate crowds every other, and 4 in RPBE), though two of those were only a Cu precursor's own decomposition. The count stayed at 13 until more of nitrogen's steps were added, which made it 14, but that came after these results had been seen, so the gain is no test. It grew the metal in just 2 of 12 more that had been set aside as poorer tests. It grew a conducting nitride in 2 of 10 that did, and only from 450 °C. Of 28 that gave an oxide, another nitride or nothing, it wrongly grew the conductor in 11 (4 with that crowding), and nothing in 14. With O₂ or O₃ as the only co-reactant, all 12 processes of Co, Cu, Ni and W really gave oxides, but it gave the metal in 7. It was off by a mean 122 K (23% of the absolute temperature; +89 K with its sign) in 11 lowest reported temperatures of growth, most of all on the nitrides, against 79 K for guessing their median. In 11 temperatures of decomposition, many only bounds and none on Cu or Ni, it was off by 264 K (51%; +264 K), or 135 K (26%; +84 K) with graphite, against 66 K. Those figures count as 650 °C the 2 that didn't grow below that, and the 7 that didn't decompose (1 with graphite)."], "members": [{"member": "Ru(C2H5)Cp(CO)2", "note": "With shared crowding, 0 K. The precursor's own deposition leaves 25 K of rev-vdW-DF2's window if its carbon can also become graphite with no barrier. At 375 °C rev-vdW-DF2 favours solid C after Ru(C2H5)Cp(CO)2, by 0.85 eV an atom; and RuO2 after H2O, by 0.20 eV an atom. The model keeps such atoms on top, for another dose to remove, so a real film may be less pure, or that solid. The precursor's carbon has no sink in the model's main runs, so any that stays shuts the face, and limits the growth by assumption. A lack of deposition by the precursor alone, or a window's upper end, is therefore no sign that it's stable. In the other limit, if its carbon can also become graphite with no barrier, which may be too easy, the precursor alone first goes on depositing at 375 °C in rev-vdW-DF2."}, {"member": "Ru(C6H6)(chd)", "note": "With shared crowding, 0 K. The precursor's own deposition leaves 0 K of rev-vdW-DF2's window if its carbon can also become graphite with no barrier. At 350 °C rev-vdW-DF2 favours solid C after Ru(C6H6)(chd), by 0.57 eV an atom; and RuO2 after H2O, by 0.18 eV an atom. The model keeps such atoms on top, for another dose to remove, so a real film may be less pure, or that solid. The precursor's carbon has no sink in the model's main runs, so any that stays shuts the face, and limits the growth by assumption. A lack of deposition by the precursor alone, or a window's upper end, is therefore no sign that it's stable. In the other limit, if its carbon can also become graphite with no barrier, which may be too easy, the precursor alone first goes on depositing at 50 °C in rev-vdW-DF2. Growth counts as self-limited at 275 to 650 °C in rev-vdW-DF2; 300 to 650 °C in r²SCAN+rVV10; 275 to 650 °C in optB88-vdW, though it's unlimited at a lower temperature. Only thresholds tell the two apart, so it may still rise in step with the dose. ", "rev-vdW-DF2": 125.0, "RPBE": 0.0}, {"member": "Ru(C6H6)(tmm)", "note": "With shared crowding, 0 K. The precursor's own deposition leaves 0 K of rev-vdW-DF2's window if its carbon can also become graphite with no barrier. At 350 °C rev-vdW-DF2 favours solid C after Ru(C6H6)(tmm), by 0.70 eV an atom; and RuO2 after H2O, by 0.19 eV an atom. The model keeps such atoms on top, for another dose to remove, so a real film may be less pure, or that solid. The precursor's carbon has no sink in the model's main runs, so any that stays shuts the face, and limits the growth by assumption. A lack of deposition by the precursor alone, or a window's upper end, is therefore no sign that it's stable. In the other limit, if its carbon can also become graphite with no barrier, which may be too easy, the precursor alone first goes on depositing at 275 °C in rev-vdW-DF2.", "rev-vdW-DF2": 125.0, "optB88-vdW": 125.0, "RPBE": 0.0}, {"member": "Ru(CH2CHCH2)2(cod)", "note": "With shared crowding, 0 K. The precursor's own deposition leaves 25 K of rev-vdW-DF2's window if its carbon can also become graphite with no barrier. At 375 °C rev-vdW-DF2 favours solid C after Ru(CH2CHCH2)2(cod), by 0.53 eV an atom; and RuO2 after H2O, by 0.20 eV an atom. The model keeps such atoms on top, for another dose to remove, so a real film may be less pure, or that solid. The precursor's carbon has no sink in the model's main runs, so any that stays shuts the face, and limits the growth by assumption. A lack of deposition by the precursor alone, or a window's upper end, is therefore no sign that it's stable. In the other limit, if its carbon can also become graphite with no barrier, which may be too easy, the precursor alone first goes on depositing at 350 °C in rev-vdW-DF2.", "RPBE": 0.0}, {"member": "Ru(CH2CHCHCH2)(CO)3", "note": "With shared crowding, 0 K. The precursor's own deposition leaves 0 K of rev-vdW-DF2's window if its carbon can also become graphite with no barrier. At 350 °C rev-vdW-DF2 favours solid C after Ru(CH2CHCHCH2)(CO)3, by 0.97 eV an atom; and RuO2 after H2O, by 0.19 eV an atom. The model keeps such atoms on top, for another dose to remove, so a real film may be less pure, or that solid. As the precursor lands, a ligand already lets go of much of its hold on the metal, so its binding includes that, and its first barriers aren't those of the whole molecule. Whether a search finds such a form is partly chance, and can make similar precursors' binding differ by over 2 eV. The precursor's carbon has no sink in the model's main runs, so any that stays shuts the face, and limits the growth by assumption. A lack of deposition by the precursor alone, or a window's upper end, is therefore no sign that it's stable. In the other limit, if its carbon can also become graphite with no barrier, which may be too easy, the precursor alone first goes on depositing at 250 °C in rev-vdW-DF2. At 250 °C in rev-vdW-DF2 the cycles don't settle, but swing, and their mean is given. Such swings need the model's uniform layer, and may not be real.", "rev-vdW-DF2": 125.0, "RPBE": 0.0}, {"member": "Ru(CH2CHCHCH2)(PhEt)", "note": "With shared crowding, 0 K. The precursor's own deposition leaves 25 K of rev-vdW-DF2's window if its carbon can also become graphite with no barrier. At 350 °C rev-vdW-DF2 favours solid C after Ru(CH2CHCHCH2)(PhEt), by 0.79 eV an atom; and RuO2 after H2O, by 0.19 eV an atom. The model keeps such atoms on top, for another dose to remove, so a real film may be less pure, or that solid. As the precursor lands, a ligand already lets go of much of its hold on the metal, so its binding includes that, and its first barriers aren't those of the whole molecule. Whether a search finds such a form is partly chance, and can make similar precursors' binding differ by over 2 eV. The precursor's carbon has no sink in the model's main runs, so any that stays shuts the face, and limits the growth by assumption. A lack of deposition by the precursor alone, or a window's upper end, is therefore no sign that it's stable. In the other limit, if its carbon can also become graphite with no barrier, which may be too easy, the precursor alone first goes on depositing at 200 °C in rev-vdW-DF2. At 300 °C in rev-vdW-DF2; 325 °C in r²SCAN+rVV10 the cycles don't settle, but swing, and their mean is given. Such swings need the model's uniform layer, and may not be real.", "rev-vdW-DF2": 125.0}, {"member": "Ru(CH3)Cp(CO)2", "note": "With shared crowding, 0 K. The precursor's own deposition leaves 50 K of rev-vdW-DF2's window if its carbon can also become graphite with no barrier. At 375 °C rev-vdW-DF2 favours solid C after Ru(CH3)Cp(CO)2, by 0.93 eV an atom; and RuO2 after H2O, by 0.20 eV an atom. The model keeps such atoms on top, for another dose to remove, so a real film may be less pure, or that solid. The precursor's carbon has no sink in the model's main runs, so any that stays shuts the face, and limits the growth by assumption. A lack of deposition by the precursor alone, or a window's upper end, is therefore no sign that it's stable. In the other limit, if its carbon can also become graphite with no barrier, which may be too easy, the precursor alone first goes on depositing at 400 °C in rev-vdW-DF2."}, {"member": "Ru(CO)5", "note": "The precursor's carbon has no sink in the model's main runs, so any that stays shuts the face, and limits the growth by assumption. A lack of deposition by the precursor alone, or a window's upper end, is therefore no sign that it's stable. In the other limit, if its carbon can also become graphite with no barrier, which may be too easy, the precursor alone first goes on depositing at 75 °C in rev-vdW-DF2.", "rev-vdW-DF2": 0.0, "r²SCAN+rVV10": 0.0, "optB88-vdW": 0.0, "RPBE": 0.0}, {"member": "Ru(EtCp)(dmpd)", "note": "With shared crowding, 0 K. The precursor's own deposition leaves 0 K of rev-vdW-DF2's window if its carbon can also become graphite with no barrier. At 375 °C rev-vdW-DF2 favours solid C after Ru(EtCp)(dmpd), by 0.74 eV an atom; and RuO2 after H2O, by 0.20 eV an atom. The model keeps such atoms on top, for another dose to remove, so a real film may be less pure, or that solid. The precursor's carbon has no sink in the model's main runs, so any that stays shuts the face, and limits the growth by assumption. A lack of deposition by the precursor alone, or a window's upper end, is therefore no sign that it's stable. In the other limit, if its carbon can also become graphite with no barrier, which may be too easy, the precursor alone first goes on depositing at 250 °C in rev-vdW-DF2. At 300 to 325 °C in rev-vdW-DF2; 300 to 350 °C in r²SCAN+rVV10; 300 °C in optB88-vdW the cycles don't settle, but swing, and their mean is given. Such swings need the model's uniform layer, and may not be real.", "RPBE": 0.0}, {"member": "Ru(EtCp)2", "note": "With shared crowding, 0 K. The precursor's own deposition leaves 0 K of rev-vdW-DF2's window if its carbon can also become graphite with no barrier. At 375 °C rev-vdW-DF2 favours solid C after Ru(EtCp)2, by 0.64 eV an atom; and RuO2 after H2O, by 0.20 eV an atom. The model keeps such atoms on top, for another dose to remove, so a real film may be less pure, or that solid. The precursor's carbon has no sink in the model's main runs, so any that stays shuts the face, and limits the growth by assumption. A lack of deposition by the precursor alone, or a window's upper end, is therefore no sign that it's stable. In the other limit, if its carbon can also become graphite with no barrier, which may be too easy, the precursor alone first goes on depositing at 250 °C in rev-vdW-DF2. At 300 °C in r²SCAN+rVV10 the cycles don't settle, but swing, and their mean is given. Such swings need the model's uniform layer, and may not be real.", "RPBE": 0.0}, {"member": "Ru(Me-amd)2(CO)2", "note": "With shared crowding, 0 K. The precursor's own deposition leaves 0 K of rev-vdW-DF2's window if its carbon can also become graphite with no barrier. At 350 °C rev-vdW-DF2 favours solid C after Ru(Me-amd)2(CO)2, by 0.99 eV an atom; and RuO2 after H2O, by 0.19 eV an atom. The model keeps such atoms on top, for another dose to remove, so a real film may be less pure, or that solid. As the precursor lands, a ligand already lets go of much of its hold on the metal, so its binding includes that, and its first barriers aren't those of the whole molecule. Whether a search finds such a form is partly chance, and can make similar precursors' binding differ by over 2 eV. The precursor's carbon has no sink in the model's main runs, so any that stays shuts the face, and limits the growth by assumption. A lack of deposition by the precursor alone, or a window's upper end, is therefore no sign that it's stable. In the other limit, if its carbon can also become graphite with no barrier, which may be too easy, the precursor alone first goes on depositing at 175 °C in rev-vdW-DF2.", "rev-vdW-DF2": 150.0, "r²SCAN+rVV10": 125.0, "optB88-vdW": 125.0, "RPBE": 0.0}, {"member": "Ru(MeCp)2", "note": "With shared crowding, 0 K. The precursor's own deposition leaves 50 K of rev-vdW-DF2's window if its carbon can also become graphite with no barrier. At 375 °C rev-vdW-DF2 favours solid C after Ru(MeCp)2, by 0.68 eV an atom; and RuO2 after H2O, by 0.19 eV an atom. The model keeps such atoms on top, for another dose to remove, so a real film may be less pure, or that solid. The precursor's carbon has no sink in the model's main runs, so any that stays shuts the face, and limits the growth by assumption. A lack of deposition by the precursor alone, or a window's upper end, is therefore no sign that it's stable. In the other limit, if its carbon can also become graphite with no barrier, which may be too easy, the precursor alone first goes on depositing at 375 °C in rev-vdW-DF2.", "RPBE": 0.0}, {"member": "Ru(PF3)5", "rev-vdW-DF2": 0.0, "r²SCAN+rVV10": 0.0, "optB88-vdW": 0.0, "RPBE": 0.0}, {"member": "Ru(PhEt)(chd)", "note": "With shared crowding, 0 K. The precursor's own deposition leaves 0 K of rev-vdW-DF2's window if its carbon can also become graphite with no barrier. At 375 °C rev-vdW-DF2 favours solid C after Ru(PhEt)(chd), by 0.71 eV an atom; and RuO2 after H2O, by 0.20 eV an atom. The model keeps such atoms on top, for another dose to remove, so a real film may be less pure, or that solid. The precursor's carbon has no sink in the model's main runs, so any that stays shuts the face, and limits the growth by assumption. A lack of deposition by the precursor alone, or a window's upper end, is therefore no sign that it's stable. In the other limit, if its carbon can also become graphite with no barrier, which may be too easy, the precursor alone first goes on depositing at 225 °C in rev-vdW-DF2. At 300 °C in rev-vdW-DF2; 325 to 350 °C in r²SCAN+rVV10; 275 °C in optB88-vdW the cycles don't settle, but swing, and their mean is given. Such swings need the model's uniform layer, and may not be real.", "RPBE": 0.0}, {"member": "Ru(acac)2(CO)2", "note": "With shared crowding, 0 K. The precursor's own deposition leaves 0 K of rev-vdW-DF2's window if its carbon can also become graphite with no barrier. At 350 °C rev-vdW-DF2 favours solid C after Ru(acac)2(CO)2, by 0.90 eV an atom; and RuO2 after H2O, by 0.19 eV an atom. The model keeps such atoms on top, for another dose to remove, so a real film may be less pure, or that solid. The precursor's carbon has no sink in the model's main runs, so any that stays shuts the face, and limits the growth by assumption. A lack of deposition by the precursor alone, or a window's upper end, is therefore no sign that it's stable. In the other limit, if its carbon can also become graphite with no barrier, which may be too easy, the precursor alone first goes on depositing at 175 °C in rev-vdW-DF2.", "rev-vdW-DF2": 150.0, "r²SCAN+rVV10": 125.0, "optB88-vdW": 125.0, "RPBE": 0.0}, {"member": "Ru(acac)3", "note": "With shared crowding, 0 K. The precursor's own deposition leaves 0 K of rev-vdW-DF2's window if its carbon can also become graphite with no barrier. At 350 °C rev-vdW-DF2 favours solid C after Ru(acac)3, by 0.81 eV an atom; and RuO2 after H2O, by 0.19 eV an atom. The model keeps such atoms on top, for another dose to remove, so a real film may be less pure, or that solid. The precursor's carbon has no sink in the model's main runs, so any that stays shuts the face, and limits the growth by assumption. A lack of deposition by the precursor alone, or a window's upper end, is therefore no sign that it's stable. In the other limit, if its carbon can also become graphite with no barrier, which may be too easy, the precursor alone first goes on depositing at 175 °C in rev-vdW-DF2.", "rev-vdW-DF2": 150.0, "r²SCAN+rVV10": 125.0, "optB88-vdW": 125.0, "RPBE": 0.0}, {"member": "Ru(chd)(CO)3", "note": "The precursor's carbon has no sink in the model's main runs, so any that stays shuts the face, and limits the growth by assumption. A lack of deposition by the precursor alone, or a window's upper end, is therefore no sign that it's stable.", "rev-vdW-DF2": 0.0, "r²SCAN+rVV10": 0.0, "optB88-vdW": 0.0, "RPBE": 0.0}, {"member": "Ru(cod)(CO)3", "note": "With shared crowding, 0 K. The precursor's own deposition leaves 0 K of rev-vdW-DF2's window if its carbon can also become graphite with no barrier. At 375 °C rev-vdW-DF2 favours solid C after Ru(cod)(CO)3, by 0.88 eV an atom; and RuO2 after H2O, by 0.20 eV an atom. The model keeps such atoms on top, for another dose to remove, so a real film may be less pure, or that solid. The precursor's carbon has no sink in the model's main runs, so any that stays shuts the face, and limits the growth by assumption. A lack of deposition by the precursor alone, or a window's upper end, is therefore no sign that it's stable. In the other limit, if its carbon can also become graphite with no barrier, which may be too easy, the precursor alone first goes on depositing at 325 °C in rev-vdW-DF2. At 350 °C in RPBE, where no growth is given, Ru starts to deposit within 200 more cycles, though perhaps not as the pure film. A functional was run so long at one temperature at most, so growth may start late at others too. At 300 °C in rev-vdW-DF2; 325 °C in r²SCAN+rVV10; 325 to 375 °C in optB88-vdW; 450 °C in RPBE the cycles don't settle, but swing, and their mean is given. Such swings need the model's uniform layer, and may not be real.", "RPBE": 0.0}, {"member": "Ru(cymene)(chd)", "note": "With shared crowding, 0 K. The precursor's own deposition leaves 0 K of rev-vdW-DF2's window if its carbon can also become graphite with no barrier. At 375 °C rev-vdW-DF2 favours solid C after Ru(cymene)(chd), by 0.66 eV an atom; and RuO2 after H2O, by 0.20 eV an atom. The model keeps such atoms on top, for another dose to remove, so a real film may be less pure, or that solid. The precursor's carbon has no sink in the model's main runs, so any that stays shuts the face, and limits the growth by assumption. A lack of deposition by the precursor alone, or a window's upper end, is therefore no sign that it's stable. In the other limit, if its carbon can also become graphite with no barrier, which may be too easy, the precursor alone first goes on depositing at 250 °C in rev-vdW-DF2.", "RPBE": 0.0}, {"member": "Ru(cymene)(tmm)", "note": "With shared crowding, 0 K. The precursor's own deposition leaves 0 K of rev-vdW-DF2's window if its carbon can also become graphite with no barrier. At 350 °C rev-vdW-DF2 favours solid C after Ru(cymene)(tmm), by 0.77 eV an atom; and RuO2 after H2O, by 0.19 eV an atom. The model keeps such atoms on top, for another dose to remove, so a real film may be less pure, or that solid. The precursor's carbon has no sink in the model's main runs, so any that stays shuts the face, and limits the growth by assumption. A lack of deposition by the precursor alone, or a window's upper end, is therefore no sign that it's stable. In the other limit, if its carbon can also become graphite with no barrier, which may be too easy, the precursor alone first goes on depositing at 250 °C in rev-vdW-DF2.", "rev-vdW-DF2": 125.0, "optB88-vdW": 125.0, "RPBE": 0.0}, {"member": "Ru(dmbd)(CO)3", "note": "With shared crowding, 0 K. The precursor's own deposition leaves 0 K of rev-vdW-DF2's window if its carbon can also become graphite with no barrier. At 350 °C rev-vdW-DF2 favours solid C after Ru(dmbd)(CO)3, by 0.98 eV an atom; and RuO2 after H2O, by 0.19 eV an atom. The model keeps such atoms on top, for another dose to remove, so a real film may be less pure, or that solid. The precursor's carbon has no sink in the model's main runs, so any that stays shuts the face, and limits the growth by assumption. A lack of deposition by the precursor alone, or a window's upper end, is therefore no sign that it's stable. In the other limit, if its carbon can also become graphite with no barrier, which may be too easy, the precursor alone first goes on depositing at 275 °C in rev-vdW-DF2.", "rev-vdW-DF2": 125.0, "optB88-vdW": 125.0}, {"member": "Ru(dmpd)2", "note": "With shared crowding, 0 K. The precursor's own deposition leaves 0 K of rev-vdW-DF2's window if its carbon can also become graphite with no barrier. At 350 °C rev-vdW-DF2 favours solid C after Ru(dmpd)2, by 1.02 eV an atom; and RuO2 after H2O, by 0.19 eV an atom. The model keeps such atoms on top, for another dose to remove, so a real film may be less pure, or that solid. The precursor's carbon has no sink in the model's main runs, so any that stays shuts the face, and limits the growth by assumption. A lack of deposition by the precursor alone, or a window's upper end, is therefore no sign that it's stable. In the other limit, if its carbon can also become graphite with no barrier, which may be too easy, the precursor alone first goes on depositing at 200 °C in rev-vdW-DF2.", "rev-vdW-DF2": 125.0, "optB88-vdW": 125.0, "RPBE": 0.0}, {"member": "Ru(hfac)2(CO)2", "note": "With shared crowding, 0 K. At 350 °C rev-vdW-DF2 favours solid C after Ru(hfac)2(CO)2, by 0.33 eV an atom; and RuO2 after H2O, by 0.19 eV an atom. The model keeps such atoms on top, for another dose to remove, so a real film may be less pure, or that solid. The precursor's carbon has no sink in the model's main runs, so any that stays shuts the face, and limits the growth by assumption. A lack of deposition by the precursor alone, or a window's upper end, is therefore no sign that it's stable. In the other limit, if its carbon can also become graphite with no barrier, which may be too easy, the precursor alone still stops up to 650 °C in rev-vdW-DF2. Other residues, or fragments that don't reach bare C, can still shut the face, so that is no sign of stability either.", "rev-vdW-DF2": 150.0, "r²SCAN+rVV10": 125.0, "optB88-vdW": 150.0, "RPBE": 0.0}, {"member": "Ru(tmm)(CO)3", "note": "With shared crowding, 0 K. The precursor's own deposition leaves 0 K of rev-vdW-DF2's window if its carbon can also become graphite with no barrier. At 350 °C rev-vdW-DF2 favours solid C after Ru(tmm)(CO)3, by 1.08 eV an atom; and RuO2 after H2O, by 0.19 eV an atom. The model keeps such atoms on top, for another dose to remove, so a real film may be less pure, or that solid. The precursor's carbon has no sink in the model's main runs, so any that stays shuts the face, and limits the growth by assumption. A lack of deposition by the precursor alone, or a window's upper end, is therefore no sign that it's stable. In the other limit, if its carbon can also become graphite with no barrier, which may be too easy, the precursor alone first goes on depositing at 300 °C in rev-vdW-DF2.", "rev-vdW-DF2": 125.0}, {"member": "Ru3(CO)12", "note": "The precursor's carbon has no sink in the model's main runs, so any that stays shuts the face, and limits the growth by assumption. A lack of deposition by the precursor alone, or a window's upper end, is therefore no sign that it's stable.", "rev-vdW-DF2": 0.0, "r²SCAN+rVV10": 0.0, "optB88-vdW": 0.0, "RPBE": 0.0}, {"member": "RuCl4", "note": "RuCl3 (which is assumed to be as volatile as RuI3) leaves as fast as its vapour pressure in the model allows at 400 to 600 °C in rev-vdW-DF2; 350 to 600 °C in r²SCAN+rVV10; 425 to 650 °C in optB88-vdW. That rate is an upper bound, and the pressure can be several powers of ten off, so any etching, onset or end of growth there is unsure. Each functional takes free RuCl4 at its own lowest spin, with 0 unpaired electrons in rev-vdW-DF2, but 4 in r²SCAN+rVV10. On the face they all began from rev-vdW-DF2's spin, so one that favours another may bind it too weakly, by up to several tenths of an eV. Whether the film grows up to 400 °C in rev-vdW-DF2 is reversed if a metal atom can join or leave the film with one halogen, as at a kink.", "rev-vdW-DF2": 0.0, "r²SCAN+rVV10": 0.0, "optB88-vdW": 0.0, "RPBE": 0.0}, {"member": "RuCp2", "note": "With shared crowding, 0 K. At 350 °C, in most or all of the last cycles, rev-vdW-DF2 favours solid C after RuCp2, by 0.84 eV an atom. The model keeps such atoms on top, for another dose to remove, so a real film may be less pure, or that solid. The precursor's carbon has no sink in the model's main runs, so any that stays shuts the face, and limits the growth by assumption. A lack of deposition by the precursor alone, or a window's upper end, is therefore no sign that it's stable. In the other limit, if its carbon can also become graphite with no barrier, which may be too easy, the precursor alone first goes on depositing at 375 °C in rev-vdW-DF2. At 325 °C in rev-vdW-DF2, where no growth is given, Ru starts to deposit within 200 more cycles, though perhaps not as the pure film. A functional was run so long at one temperature at most, so growth may start late at others too. At 350 °C in rev-vdW-DF2; 350 °C in optB88-vdW the cycles don't settle, but swing, and their mean is given. Such swings need the model's uniform layer, and may not be real.", "RPBE": 0.0}, {"member": "RuF5", "note": "RuF4 (which is assumed to be as volatile as RhF4) leaves as fast as its vapour pressure in the model allows at 150 °C in optB88-vdW. That rate is an upper bound, and the pressure can be several powers of ten off, so any etching, onset or end of growth there is unsure.", "rev-vdW-DF2": 0.0, "r²SCAN+rVV10": 0.0, "optB88-vdW": 0.0, "RPBE": 0.0}, {"member": "RuH2(PF3)4", "rev-vdW-DF2": 0.0, "r²SCAN+rVV10": 0.0, "optB88-vdW": 0.0, "RPBE": 0.0}, {"member": "RuOF4", "note": "That rate is an upper bound, and the pressure can be several powers of ten off, so any etching, onset or end of growth there is unsure. Up to 400 °C the film is etched as RuO4 in only some functionals (325 °C in RPBE), so that may be their error. Up to 400 °C the film is etched as RuOF3 (which is assumed to be as volatile as MoOF3) in only some functionals (350 to 400 °C in RPBE), so that may be their error.", "rev-vdW-DF2": 0.0, "r²SCAN+rVV10": 0.0, "optB88-vdW": 0.0, "RPBE": 0.0}, {"member": "[RuCl2(CO)3]2", "note": "With shared crowding, 50 K. At 200 °C rev-vdW-DF2 favours solid RuO2 after [RuCl2(CO)3]2, by 0.03 eV an atom. The model keeps such atoms on top, for another dose to remove, so a real film may be less pure, or that solid. The precursor's carbon has no sink in the model's main runs, so any that stays shuts the face, and limits the growth by assumption. A lack of deposition by the precursor alone, or a window's upper end, is therefore no sign that it's stable. In the other limit, if its carbon can also become graphite with no barrier, which may be too easy, the precursor alone first goes on depositing at 300 °C in rev-vdW-DF2. RuCl3 (which is assumed to be as volatile as RuI3) leaves as fast as its vapour pressure in the model allows at 425 to 475 °C in rev-vdW-DF2; 375 to 550 °C in r²SCAN+rVV10; 425 to 525 °C in optB88-vdW. That rate is an upper bound, and the pressure can be several powers of ten off, so any etching, onset or end of growth there is unsure. At 175 °C in rev-vdW-DF2, where no growth is given, Ru starts to deposit within 200 more cycles, though perhaps not as the pure film. A functional was run so long at one temperature at most, so growth may start late at others too.", "r²SCAN+rVV10": 0.0, "optB88-vdW": 0.0}]}]}